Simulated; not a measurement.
{"series": "Thermal ALD on Mo(110) with N2O", "what_changes": "the metal's precursor", "about": "These values are gathered from the members' own records, and the series may have further members that aren't given here. A pair of members is compared in the methods that have both. The methods disagree on it if two put it in opposite orders, each by more than any stated margin, and it's otherwise too close to tell if one is within that margin. Signs are counted likewise. A percentage is null where the mean size is within the margin. Agreement between methods doesn't show that they're right.", "quantities": [{"quantity": "the lowest temperature at which the film grows, limited or not, in K", "methods_and_checks": ["Our own mean-field simulations of thermal ALD on one face of the film, every 25 °C from 50 to 650 °C, with rate constants from plane-wave DFT: rev-vdW-DF2's structures and vibrations, and each functional's single points. Doses are 10 Pa of the precursor for 2 s and 100 Pa of each co-reactant for 10 s. optB88-vdW is close kin to rev-vdW-DF2, and RPBE has no dispersion, which can give a molecule a false barrier to landing. The model has only the film's own surface and buries free carbon only where a quantity says so, so it can miss the decomposition that ends a real window. It assumes that by-products never return, so that an uphill cycle can run, that a dose of Si or B limits itself, and that just one layer of a compound film can react in a cycle, and mixes freely. It also assumes that H and a co-reactant's own species don't crowd the precursor's, though in DFT's layers they do. Many windows rest on that, so a note gives rev-vdW-DF2's value with shared crowding where it differs. Each cycle has its own list of steps, whose choice can change a carbon-bearing precursor's growth hundreds of times, and decide whether there is any. A full layer can jam, since a step's products need their whole size in it, which can give a false lack of growth. Growth can be very sensitive to those sizes: making one residue 7% smaller cut one cycle's a hundredfold, and giving fragments that differ only in H their own sizes, in place of one, moved some onsets by over 200 K, in several functionals alike. Growth counts as the film's where it's near its composition, the precursor doesn't go on depositing with its residues, and no one foreign solid stays favoured, with over one atom a nm² of its foreign elements on the face, through all the doses (in unlimited growth, the precursor's) of the last cycle, or of most of the last ones where they swing. One usually is after some dose, so a real film may be impure. Growth doesn't count as self-limited where a longer dose of the precursor, or of a co-reactant with Al or Zn, was found to raise the deposit steeply, to several layers. All four functionals put every checked deposition from a halide, a carbonyl or RuO4 too far uphill, by about half of its enthalpy's mean size, so a lack of growth, or etching, may be false even where they agree. This model missed our pass mark against published processes (70% of each outcome right, and temperatures within 50 K, better than guessing their median and 75% in order). So did an earlier version, whose cases guided its changes. It ran at its own doses, on flat faces, and is fitted to no case, but wasn't built blind to any. Growth counted, self-limited or not, at any temperature that the paper tried, unless one foreign solid stayed favoured. The figures are rev-vdW-DF2's. Its new cases are too few for a pass. Of 6 processes that grew the metal, it grew it in 3, but all of those are just old cases with one more dose. In 6 that grew an oxide or a nitride, it grew no metal, but nothing else either. For 7 precursors, its temperatures of decomposition were a mean 219 K from the published ones (42% of the absolute temperature; +162 K with its sign), or 120 K (23%; +40 K) if their carbon can become graphite, against 85 K for guessing their median. Many of the published ones are only upper bounds, and one is disputed. On the old cases, which are no test of the changes, it grew the metal in 19 of the 24 that did (RPBE in 4, and rev-vdW-DF2 in 2 if every adsorbate crowds every other), and wrongly in 3 of the 11 that didn't. It was off by 78 K (16%; +58 K) in 18 lowest reported temperatures of growth, against 47 K for guessing, and by 267 K (50%; +255 K) in 8 of decomposition, or 126 K (24%; +37 K) with graphite, against 86 K. Temperatures outside 50 to 650 °C count as those ends, and without graphite 9 of the 15 precursors didn't decompose below 650 °C. Most of the processes that grew the metal burn the ligands of Ru, Rh or Ir, and none confirms the model's growth from a chloride, or of a silicide or an aluminide. The model also missed our pass mark on published processes for Co, Cu, Ni, Pt, W and four nitrides, with no silicide or aluminide among them. They were listed beforehand, but the model was then changed after runs on closely related cycles, and a few weren't calculated. In rev-vdW-DF2 it grew the metal in 13 of 15 that did (7 if every adsorbate crowds every other, and 4 in RPBE), though two of those were only a Cu precursor's own decomposition. The count stayed at 13 until more of nitrogen's steps were added, which made it 14, but that came after these results had been seen, so the gain is no test. It grew the metal in just 2 of 12 more that had been set aside as poorer tests. It grew a conducting nitride in 2 of 10 that did, and only from 450 °C. Of 28 that gave an oxide, another nitride or nothing, it wrongly grew the conductor in 11 (4 with that crowding), and nothing in 14. With O₂ or O₃ as the only co-reactant, all 12 processes of Co, Cu, Ni and W really gave oxides, but it gave the metal in 7. It was off by a mean 122 K (23% of the absolute temperature; +89 K with its sign) in 11 lowest reported temperatures of growth, most of all on the nitrides, against 79 K for guessing their median. In 11 temperatures of decomposition, many only bounds and none on Cu or Ni, it was off by 264 K (51%; +264 K), or 135 K (26%; +84 K) with graphite, against 66 K. Those figures count as 650 °C the 2 that didn't grow below that, and the 7 that didn't decompose (1 with graphite)."], "members": [{"member": "Mo((CH3)3CN)2(N(CH3)2)2", "note": "None up to 923 K in RPBE. With shared crowding, none. How much of it would form wasn't calculated. The precursor's carbon has no sink in the model's main runs, so any that stays shuts the face, and limits the growth by assumption. A lack of deposition by the precursor alone, or a window's upper end, is therefore no sign that it's stable. In the other limit, if its carbon can also become graphite with no barrier, which may be too easy, the precursor alone first goes on depositing at 550 °C in rev-vdW-DF2. Only bare C atoms and chains become graphite, so any other fragments can jam the face, and delay that by over 100 K. Near or below the simulated amounts of CN* and O*, DFT's layers rebuild the face or react, so their saturation is unsure, and a real face may go on reacting.", "r²SCAN+rVV10": 898.0, "optB88-vdW": 773.0}, {"member": "Mo((CH3)3CN)2Cl2", "note": "None up to 923 K in rev-vdW-DF2, r²SCAN+rVV10, optB88-vdW and RPBE. The precursor's carbon has no sink in the model's main runs, so any that stays shuts the face, and limits the growth by assumption. A lack of deposition by the precursor alone, or a window's upper end, is therefore no sign that it's stable. In the other limit, if its carbon can also become graphite with no barrier, which may be too easy, the precursor alone first goes on depositing at 625 °C in rev-vdW-DF2. Only bare C atoms and chains become graphite, so any other fragments can jam the face, and delay that by over 100 K. Near or below the simulated amounts of O*, DFT's layers rebuild the face or react, so their saturation is unsure, and a real face may go on reacting."}, {"member": "Mo(C6H6)(CO)3", "note": "None up to 923 K in rev-vdW-DF2, r²SCAN+rVV10 and optB88-vdW. How much of it would form wasn't calculated. At 350 °C in rev-vdW-DF2 the deposit rises in step with the precursor's dose, though the precursor alone deposits almost nothing. That run has only the shared steps, and may crowd the precursor's own O, N or Si differently, so either result may be false. The precursor's carbon has no sink in the model's main runs, so any that stays shuts the face, and limits the growth by assumption. A lack of deposition by the precursor alone, or a window's upper end, is therefore no sign that it's stable. In the other limit, if its carbon can also become graphite with no barrier, which may be too easy, the precursor alone first goes on depositing at 225 °C in rev-vdW-DF2. Only bare C atoms and chains become graphite, so any other fragments can jam the face, and delay that by over 100 K. Growth counts as self-limited at 650 °C in RPBE, though it's unlimited at a lower temperature. Only thresholds tell the two apart, so it may still rise in step with the dose. Near or below the simulated amounts of O*, DFT's layers rebuild the face or react, so their saturation is unsure, and a real face may go on reacting.", "RPBE": 423.0}, {"member": "Mo(C6H6)2", "note": "None up to 923 K in rev-vdW-DF2, r²SCAN+rVV10, optB88-vdW and RPBE. How much of it would form wasn't calculated. The precursor's carbon has no sink in the model's main runs, so any that stays shuts the face, and limits the growth by assumption. A lack of deposition by the precursor alone, or a window's upper end, is therefore no sign that it's stable. In the other limit, if its carbon can also become graphite with no barrier, which may be too easy, the precursor alone first goes on depositing at 150 °C in rev-vdW-DF2. Only bare C atoms and chains become graphite, so any other fragments can jam the face, and delay that by over 100 K. Growth counts as self-limited at 525 to 650 °C in rev-vdW-DF2; 575 to 650 °C in r²SCAN+rVV10, though it's unlimited at a lower temperature. Only thresholds tell the two apart, so it may still rise in step with the dose. Growth counts as self-limited at 325 to 400 °C in RPBE, but may not be saturated, since at up to 100 K less the deposit rises steeply with a longer dose. Near or below the simulated amounts of O*, DFT's layers rebuild the face or react, so their saturation is unsure, and a real face may go on reacting."}, {"member": "Mo(CH2CHCH2)4", "note": "With shared crowding, none. At 400 °C rev-vdW-DF2 favours solid C after Mo(CH2CHCH2)4, by 0.46 eV an atom; and MoO2 after N2O, by 1.63 eV an atom. The model keeps such atoms on top, for another dose to remove, so a real film may be less pure, or that solid. As the precursor lands, a ligand already lets go of much of its hold on the metal, so its binding includes that, and its first barriers aren't those of the whole molecule. Whether a search finds such a form is partly chance, and can make similar precursors' binding differ by over 2 eV. The precursor's carbon has no sink in the model's main runs, so any that stays shuts the face, and limits the growth by assumption. A lack of deposition by the precursor alone, or a window's upper end, is therefore no sign that it's stable. In the other limit, if its carbon can also become graphite with no barrier, which may be too easy, the precursor alone first goes on depositing at 225 °C in rev-vdW-DF2. Only bare C atoms and chains become graphite, so any other fragments can jam the face, and delay that by over 100 K. Near or below the simulated amounts of O*, DFT's layers rebuild the face or react, so their saturation is unsure, and a real face may go on reacting.", "r²SCAN+rVV10": 723.0, "optB88-vdW": 673.0}, {"member": "Mo(CH2CHCH2)Cp(CO)2", "note": "With shared crowding, none. The cycles already deposit from 473 K in rev-vdW-DF2 (solid MoO2), 473 K in r²SCAN+rVV10 (solid MoO2), 498 K in optB88-vdW (solid MoO2) and 523 K in RPBE (solid Mo4O11), and only the favouring of that solid keeps this from counting. How much of it would form wasn't calculated. At 400 °C rev-vdW-DF2 favours solid C after Mo(CH2CHCH2)Cp(CO)2, by 0.78 eV an atom; and MoO2 after N2O, by 1.63 eV an atom. The model keeps such atoms on top, for another dose to remove, so a real film may be less pure, or that solid. As the precursor lands, a ligand already lets go of much of its hold on the metal, so its binding includes that, and its first barriers aren't those of the whole molecule. Whether a search finds such a form is partly chance, and can make similar precursors' binding differ by over 2 eV. The precursor's carbon has no sink in the model's main runs, so any that stays shuts the face, and limits the growth by assumption. A lack of deposition by the precursor alone, or a window's upper end, is therefore no sign that it's stable. In the other limit, if its carbon can also become graphite with no barrier, which may be too easy, the precursor alone first goes on depositing at 525 °C in rev-vdW-DF2. Only bare C atoms and chains become graphite, so any other fragments can jam the face, and delay that by over 100 K. Near or below the simulated amounts of O*, DFT's layers rebuild the face or react, so their saturation is unsure, and a real face may go on reacting.", "r²SCAN+rVV10": 698.0, "optB88-vdW": 673.0}, {"member": "Mo(CH2CHCHCH2)3", "note": "With shared crowding, none. How much of it would form wasn't calculated. As the precursor lands, a ligand already lets go of much of its hold on the metal, so its binding includes that, and its first barriers aren't those of the whole molecule. Whether a search finds such a form is partly chance, and can make similar precursors' binding differ by over 2 eV. The precursor's carbon has no sink in the model's main runs, so any that stays shuts the face, and limits the growth by assumption. A lack of deposition by the precursor alone, or a window's upper end, is therefore no sign that it's stable. In the other limit, if its carbon can also become graphite with no barrier, which may be too easy, the precursor alone first goes on depositing at 125 °C in rev-vdW-DF2. Only bare C atoms and chains become graphite, so any other fragments can jam the face, and delay that by over 100 K. Near or below the simulated amounts of O*, DFT's layers rebuild the face or react, so their saturation is unsure, and a real face may go on reacting.", "r²SCAN+rVV10": 748.0, "optB88-vdW": 698.0}, {"member": "Mo(CO)6", "note": "None up to 923 K in rev-vdW-DF2, r²SCAN+rVV10, optB88-vdW and RPBE. How much of it would form wasn't calculated. The precursor's carbon has no sink in the model's main runs, so any that stays shuts the face, and limits the growth by assumption. A lack of deposition by the precursor alone, or a window's upper end, is therefore no sign that it's stable. In the other limit, if its carbon can also become graphite with no barrier, which may be too easy, the precursor alone first goes on depositing at 125 °C in rev-vdW-DF2. Only bare C atoms and chains become graphite, so any other fragments can jam the face, and delay that by over 100 K. Near or below the simulated amounts of O*, DFT's layers rebuild the face or react, so their saturation is unsure, and a real face may go on reacting."}, {"member": "Mo(N(CH3)2)4", "note": "None up to 923 K in RPBE. With shared crowding, none. How much of it would form wasn't calculated. The precursor's carbon has no sink in the model's main runs, so any that stays shuts the face, and limits the growth by assumption. A lack of deposition by the precursor alone, or a window's upper end, is therefore no sign that it's stable. In the other limit, if its carbon can also become graphite with no barrier, which may be too easy, the precursor alone first goes on depositing at 525 °C in rev-vdW-DF2. Only bare C atoms and chains become graphite, so any other fragments can jam the face, and delay that by over 100 K. Near or below the simulated amounts of CN* and O*, DFT's layers rebuild the face or react, so their saturation is unsure, and a real face may go on reacting.", "r²SCAN+rVV10": 898.0, "optB88-vdW": 823.0}, {"member": "Mo(PF3)6", "note": "None up to 923 K in rev-vdW-DF2, r²SCAN+rVV10, optB88-vdW and RPBE. Near or below the simulated amounts of O*, DFT's layers rebuild the face or react, so their saturation is unsure, and a real face may go on reacting."}, {"member": "Mo(PhEt)2", "note": "None up to 923 K in RPBE. With shared crowding, none. How much of it would form wasn't calculated. At 400 °C rev-vdW-DF2 favours solid MoC after Mo(PhEt)2, by 0.37 eV an atom; and MoO2 after N2O, by 1.63 eV an atom. The model keeps such atoms on top, for another dose to remove, so a real film may be less pure, or that solid. The precursor's carbon has no sink in the model's main runs, so any that stays shuts the face, and limits the growth by assumption. A lack of deposition by the precursor alone, or a window's upper end, is therefore no sign that it's stable. In the other limit, if its carbon can also become graphite with no barrier, which may be too easy, the precursor alone first goes on depositing at 200 °C in rev-vdW-DF2. Only bare C atoms and chains become graphite, so any other fragments can jam the face, and delay that by over 100 K. Near or below the simulated amounts of O*, DFT's layers rebuild the face or react, so their saturation is unsure, and a real face may go on reacting.", "r²SCAN+rVV10": 698.0, "optB88-vdW": 673.0}, {"member": "Mo(PhMe)2", "note": "None up to 923 K in RPBE. With shared crowding, none. How much of it would form wasn't calculated. At 400 °C rev-vdW-DF2 favours solid C after Mo(PhMe)2, by 0.43 eV an atom; and MoO2 after N2O, by 1.63 eV an atom. The model keeps such atoms on top, for another dose to remove, so a real film may be less pure, or that solid. Its outcome depends on steps whose tops weren't found. The precursor's carbon has no sink in the model's main runs, so any that stays shuts the face, and limits the growth by assumption. A lack of deposition by the precursor alone, or a window's upper end, is therefore no sign that it's stable. In the other limit, if its carbon can also become graphite with no barrier, which may be too easy, the precursor alone first goes on depositing at 100 °C in rev-vdW-DF2. Only bare C atoms and chains become graphite, so any other fragments can jam the face, and delay that by over 100 K. Near or below the simulated amounts of O*, DFT's layers rebuild the face or react, so their saturation is unsure, and a real face may go on reacting.", "r²SCAN+rVV10": 698.0, "optB88-vdW": 648.0}, {"member": "Mo(acac)3", "note": "With shared crowding, none. How much of it would form wasn't calculated. As the precursor lands, a ligand already lets go of much of its hold on the metal, so its binding includes that, and its first barriers aren't those of the whole molecule. Whether a search finds such a form is partly chance, and can make similar precursors' binding differ by over 2 eV. The precursor's carbon has no sink in the model's main runs, so any that stays shuts the face, and limits the growth by assumption. A lack of deposition by the precursor alone, or a window's upper end, is therefore no sign that it's stable. In the other limit, if its carbon can also become graphite with no barrier, which may be too easy, the precursor alone first goes on depositing at 625 °C in rev-vdW-DF2. Only bare C atoms and chains become graphite, so any other fragments can jam the face, and delay that by over 100 K. Near or below the simulated amounts of O*, DFT's layers rebuild the face or react, so their saturation is unsure, and a real face may go on reacting.", "r²SCAN+rVV10": 748.0, "optB88-vdW": 723.0, "RPBE": 648.0}, {"member": "MoCp(CO)2(NO)", "note": "With shared crowding, none. How much of it would form wasn't calculated. The precursor's carbon has no sink in the model's main runs, so any that stays shuts the face, and limits the growth by assumption. A lack of deposition by the precursor alone, or a window's upper end, is therefore no sign that it's stable. In the other limit, if its carbon can also become graphite with no barrier, which may be too easy, the precursor alone first goes on depositing at 575 °C in rev-vdW-DF2. Only bare C atoms and chains become graphite, so any other fragments can jam the face, and delay that by over 100 K. At 400 °C in rev-vdW-DF2; 400 to 425 °C in optB88-vdW; 375 °C in RPBE the cycles don't settle, but swing, and their mean is given. Such swings need the model's uniform layer, and may not be real. Near or below the simulated amounts of O*, DFT's layers rebuild the face or react, so their saturation is unsure, and a real face may go on reacting.", "r²SCAN+rVV10": 773.0, "optB88-vdW": 698.0, "RPBE": 723.0}, {"member": "MoCp2Cl2", "note": "None up to 923 K in rev-vdW-DF2, r²SCAN+rVV10, optB88-vdW and RPBE. As the precursor lands, a ligand already lets go of much of its hold on the metal, so its binding includes that, and its first barriers aren't those of the whole molecule. Whether a search finds such a form is partly chance, and can make similar precursors' binding differ by over 2 eV. The precursor's carbon has no sink in the model's main runs, so any that stays shuts the face, and limits the growth by assumption. A lack of deposition by the precursor alone, or a window's upper end, is therefore no sign that it's stable. In the other limit, if its carbon can also become graphite with no barrier, which may be too easy, the precursor alone first goes on depositing at 400 °C in rev-vdW-DF2. Only bare C atoms and chains become graphite, so any other fragments can jam the face, and delay that by over 100 K. Near or below the simulated amounts of O*, DFT's layers rebuild the face or react, so their saturation is unsure, and a real face may go on reacting."}, {"member": "MoH2(EtCp)2", "note": "None up to 923 K in RPBE. With shared crowding, none. How much of it would form wasn't calculated. As the precursor lands, a ligand already lets go of much of its hold on the metal, so its binding includes that, and its first barriers aren't those of the whole molecule. Whether a search finds such a form is partly chance, and can make similar precursors' binding differ by over 2 eV. The precursor's carbon has no sink in the model's main runs, so any that stays shuts the face, and limits the growth by assumption. A lack of deposition by the precursor alone, or a window's upper end, is therefore no sign that it's stable. In the other limit, if its carbon can also become graphite with no barrier, which may be too easy, the precursor alone first goes on depositing at 200 °C in rev-vdW-DF2. Only bare C atoms and chains become graphite, so any other fragments can jam the face, and delay that by over 100 K. At 175 °C in rev-vdW-DF2 the cycles don't settle, but swing, and their mean is given. Such swings need the model's uniform layer, and may not be real. Near or below the simulated amounts of O*, DFT's layers rebuild the face or react, so their saturation is unsure, and a real face may go on reacting.", "r²SCAN+rVV10": 748.0, "optB88-vdW": 723.0}, {"member": "MoH2Cp2", "note": "With shared crowding, none. The cycles already deposit from 473 K in rev-vdW-DF2 (solid MoO2), 498 K in r²SCAN+rVV10 (solid MoO2), 473 K in optB88-vdW (solid MoO2) and 473 K in RPBE (solid Mo4O11), and only the favouring of that solid keeps this from counting. How much of it would form wasn't calculated. At 400 °C rev-vdW-DF2 favours solid C after MoH2Cp2, by 1.32 eV an atom; and MoO2 after N2O, by 1.63 eV an atom. The model keeps such atoms on top, for another dose to remove, so a real film may be less pure, or that solid. As the precursor lands, a ligand already lets go of much of its hold on the metal, so its binding includes that, and its first barriers aren't those of the whole molecule. Whether a search finds such a form is partly chance, and can make similar precursors' binding differ by over 2 eV. The precursor's carbon has no sink in the model's main runs, so any that stays shuts the face, and limits the growth by assumption. A lack of deposition by the precursor alone, or a window's upper end, is therefore no sign that it's stable. In the other limit, if its carbon can also become graphite with no barrier, which may be too easy, the precursor alone first goes on depositing at 75 °C in rev-vdW-DF2. Only bare C atoms and chains become graphite, so any other fragments can jam the face, and delay that by over 100 K. Near or below the simulated amounts of O*, DFT's layers rebuild the face or react, so their saturation is unsure, and a real face may go on reacting.", "r²SCAN+rVV10": 698.0, "optB88-vdW": 673.0}, {"member": "MoHCp(CO)3", "note": "With shared crowding, none. The cycles already deposit from 498 K in rev-vdW-DF2 (solid MoO2), 523 K in r²SCAN+rVV10 (solid MoO2), 498 K in optB88-vdW (solid MoO2) and 473 K in RPBE (solid Mo4O11), and only the favouring of that solid keeps this from counting. How much of it would form wasn't calculated. At 400 °C rev-vdW-DF2 favours solid C after MoHCp(CO)3, by 1.32 eV an atom; and MoO2 after N2O, by 1.63 eV an atom. The model keeps such atoms on top, for another dose to remove, so a real film may be less pure, or that solid. The precursor's carbon has no sink in the model's main runs, so any that stays shuts the face, and limits the growth by assumption. A lack of deposition by the precursor alone, or a window's upper end, is therefore no sign that it's stable. In the other limit, if its carbon can also become graphite with no barrier, which may be too easy, the precursor alone first goes on depositing at 250 °C in rev-vdW-DF2. Only bare C atoms and chains become graphite, so any other fragments can jam the face, and delay that by over 100 K. Growth counts as self-limited at 250 to 650 °C in RPBE, though it's unlimited at a lower temperature. Only thresholds tell the two apart, so it may still rise in step with the dose. Near or below the simulated amounts of O*, DFT's layers rebuild the face or react, so their saturation is unsure, and a real face may go on reacting.", "r²SCAN+rVV10": 698.0, "optB88-vdW": 673.0}, {"member": "MoO2(acac)2", "note": "None up to 923 K in rev-vdW-DF2, r²SCAN+rVV10, optB88-vdW and RPBE. The precursor's carbon has no sink in the model's main runs, so any that stays shuts the face, and limits the growth by assumption. A lack of deposition by the precursor alone, or a window's upper end, is therefore no sign that it's stable. In the other limit, if its carbon can also become graphite with no barrier, which may be too easy, the precursor alone first goes on depositing at 625 °C in rev-vdW-DF2. Only bare C atoms and chains become graphite, so any other fragments can jam the face, and delay that by over 100 K. Near or below the simulated amounts of O*, DFT's layers rebuild the face or react, so their saturation is unsure, and a real face may go on reacting."}]}, {"quantity": "the lowest temperature at which the precursor by itself goes on depositing its metal, or a carbide, nitride, oxide or phosphide of it, in K", "methods_and_checks": ["Our own mean-field simulations of thermal ALD on one face of the film, every 25 °C from 50 to 650 °C, with rate constants from plane-wave DFT: rev-vdW-DF2's structures and vibrations, and each functional's single points. Doses are 10 Pa of the precursor for 2 s and 100 Pa of each co-reactant for 10 s. optB88-vdW is close kin to rev-vdW-DF2, and RPBE has no dispersion, which can give a molecule a false barrier to landing. The model has only the film's own surface and buries free carbon only where a quantity says so, so it can miss the decomposition that ends a real window. It assumes that by-products never return, so that an uphill cycle can run, that a dose of Si or B limits itself, and that just one layer of a compound film can react in a cycle, and mixes freely. It also assumes that H and a co-reactant's own species don't crowd the precursor's, though in DFT's layers they do. Many windows rest on that, so a note gives rev-vdW-DF2's value with shared crowding where it differs. Each cycle has its own list of steps, whose choice can change a carbon-bearing precursor's growth hundreds of times, and decide whether there is any. A full layer can jam, since a step's products need their whole size in it, which can give a false lack of growth. Growth can be very sensitive to those sizes: making one residue 7% smaller cut one cycle's a hundredfold, and giving fragments that differ only in H their own sizes, in place of one, moved some onsets by over 200 K, in several functionals alike. Growth counts as the film's where it's near its composition, the precursor doesn't go on depositing with its residues, and no one foreign solid stays favoured, with over one atom a nm² of its foreign elements on the face, through all the doses (in unlimited growth, the precursor's) of the last cycle, or of most of the last ones where they swing. One usually is after some dose, so a real film may be impure. Growth doesn't count as self-limited where a longer dose of the precursor, or of a co-reactant with Al or Zn, was found to raise the deposit steeply, to several layers. All four functionals put every checked deposition from a halide, a carbonyl or RuO4 too far uphill, by about half of its enthalpy's mean size, so a lack of growth, or etching, may be false even where they agree. This model missed our pass mark against published processes (70% of each outcome right, and temperatures within 50 K, better than guessing their median and 75% in order). So did an earlier version, whose cases guided its changes. It ran at its own doses, on flat faces, and is fitted to no case, but wasn't built blind to any. Growth counted, self-limited or not, at any temperature that the paper tried, unless one foreign solid stayed favoured. The figures are rev-vdW-DF2's. Its new cases are too few for a pass. Of 6 processes that grew the metal, it grew it in 3, but all of those are just old cases with one more dose. In 6 that grew an oxide or a nitride, it grew no metal, but nothing else either. For 7 precursors, its temperatures of decomposition were a mean 219 K from the published ones (42% of the absolute temperature; +162 K with its sign), or 120 K (23%; +40 K) if their carbon can become graphite, against 85 K for guessing their median. Many of the published ones are only upper bounds, and one is disputed. On the old cases, which are no test of the changes, it grew the metal in 19 of the 24 that did (RPBE in 4, and rev-vdW-DF2 in 2 if every adsorbate crowds every other), and wrongly in 3 of the 11 that didn't. It was off by 78 K (16%; +58 K) in 18 lowest reported temperatures of growth, against 47 K for guessing, and by 267 K (50%; +255 K) in 8 of decomposition, or 126 K (24%; +37 K) with graphite, against 86 K. Temperatures outside 50 to 650 °C count as those ends, and without graphite 9 of the 15 precursors didn't decompose below 650 °C. Most of the processes that grew the metal burn the ligands of Ru, Rh or Ir, and none confirms the model's growth from a chloride, or of a silicide or an aluminide. The model also missed our pass mark on published processes for Co, Cu, Ni, Pt, W and four nitrides, with no silicide or aluminide among them. They were listed beforehand, but the model was then changed after runs on closely related cycles, and a few weren't calculated. In rev-vdW-DF2 it grew the metal in 13 of 15 that did (7 if every adsorbate crowds every other, and 4 in RPBE), though two of those were only a Cu precursor's own decomposition. The count stayed at 13 until more of nitrogen's steps were added, which made it 14, but that came after these results had been seen, so the gain is no test. It grew the metal in just 2 of 12 more that had been set aside as poorer tests. It grew a conducting nitride in 2 of 10 that did, and only from 450 °C. Of 28 that gave an oxide, another nitride or nothing, it wrongly grew the conductor in 11 (4 with that crowding), and nothing in 14. With O₂ or O₃ as the only co-reactant, all 12 processes of Co, Cu, Ni and W really gave oxides, but it gave the metal in 7. It was off by a mean 122 K (23% of the absolute temperature; +89 K with its sign) in 11 lowest reported temperatures of growth, most of all on the nitrides, against 79 K for guessing their median. In 11 temperatures of decomposition, many only bounds and none on Cu or Ni, it was off by 264 K (51%; +264 K), or 135 K (26%; +84 K) with graphite, against 66 K. Those figures count as 650 °C the 2 that didn't grow below that, and the 7 that didn't decompose (1 with graphite)."], "members": [{"member": "Mo((CH3)3CN)2(N(CH3)2)2", "note": "No temperature can be given in rev-vdW-DF2, r²SCAN+rVV10, optB88-vdW and RPBE. The precursor's carbon has no sink in the model's main runs, so any that stays shuts the face, and limits the growth by assumption. A lack of deposition by the precursor alone, or a window's upper end, is therefore no sign that it's stable. In the other limit, if its carbon can also become graphite with no barrier, which may be too easy, the precursor alone first goes on depositing at 550 °C in rev-vdW-DF2. Only bare C atoms and chains become graphite, so any other fragments can jam the face, and delay that by over 100 K. Near or below the simulated amounts of CN*, DFT's layers rebuild the face or react, so their saturation is unsure, and a real face may go on reacting."}, {"member": "Mo((CH3)3CN)2Cl2", "note": "No temperature can be given in rev-vdW-DF2, r²SCAN+rVV10, optB88-vdW and RPBE. The precursor's carbon has no sink in the model's main runs, so any that stays shuts the face, and limits the growth by assumption. A lack of deposition by the precursor alone, or a window's upper end, is therefore no sign that it's stable. In the other limit, if its carbon can also become graphite with no barrier, which may be too easy, the precursor alone first goes on depositing at 625 °C in rev-vdW-DF2. Only bare C atoms and chains become graphite, so any other fragments can jam the face, and delay that by over 100 K."}, {"member": "Mo(C6H6)(CO)3", "note": "At 350 °C in rev-vdW-DF2 the deposit rises in step with the precursor's dose, though the precursor alone deposits almost nothing. That run has only the shared steps, and may crowd the precursor's own O, N or Si differently, so either result may be false. The precursor's carbon has no sink in the model's main runs, so any that stays shuts the face, and limits the growth by assumption. A lack of deposition by the precursor alone, or a window's upper end, is therefore no sign that it's stable. In the other limit, if its carbon can also become graphite with no barrier, which may be too easy, the precursor alone first goes on depositing at 225 °C in rev-vdW-DF2. Only bare C atoms and chains become graphite, so any other fragments can jam the face, and delay that by over 100 K. Near or below the simulated amounts of O*, DFT's layers rebuild the face or react, so their saturation is unsure, and a real face may go on reacting.", "rev-vdW-DF2": 648.0, "optB88-vdW": 523.0, "RPBE": 398.0}, {"member": "Mo(C6H6)2", "note": "Perhaps lower in RPBE. The precursor's carbon has no sink in the model's main runs, so any that stays shuts the face, and limits the growth by assumption. A lack of deposition by the precursor alone, or a window's upper end, is therefore no sign that it's stable. In the other limit, if its carbon can also become graphite with no barrier, which may be too easy, the precursor alone first goes on depositing at 150 °C in rev-vdW-DF2. Only bare C atoms and chains become graphite, so any other fragments can jam the face, and delay that by over 100 K."}, {"member": "Mo(CH2CHCH2)4", "note": "No temperature can be given in rev-vdW-DF2, r²SCAN+rVV10, optB88-vdW and RPBE. As the precursor lands, a ligand already lets go of much of its hold on the metal, so its binding includes that, and its first barriers aren't those of the whole molecule. Whether a search finds such a form is partly chance, and can make similar precursors' binding differ by over 2 eV. The precursor's carbon has no sink in the model's main runs, so any that stays shuts the face, and limits the growth by assumption. A lack of deposition by the precursor alone, or a window's upper end, is therefore no sign that it's stable. In the other limit, if its carbon can also become graphite with no barrier, which may be too easy, the precursor alone first goes on depositing at 225 °C in rev-vdW-DF2. Only bare C atoms and chains become graphite, so any other fragments can jam the face, and delay that by over 100 K."}, {"member": "Mo(CH2CHCH2)Cp(CO)2", "note": "No temperature can be given in rev-vdW-DF2, r²SCAN+rVV10, optB88-vdW and RPBE. As the precursor lands, a ligand already lets go of much of its hold on the metal, so its binding includes that, and its first barriers aren't those of the whole molecule. Whether a search finds such a form is partly chance, and can make similar precursors' binding differ by over 2 eV. The precursor's carbon has no sink in the model's main runs, so any that stays shuts the face, and limits the growth by assumption. A lack of deposition by the precursor alone, or a window's upper end, is therefore no sign that it's stable. In the other limit, if its carbon can also become graphite with no barrier, which may be too easy, the precursor alone first goes on depositing at 525 °C in rev-vdW-DF2. Only bare C atoms and chains become graphite, so any other fragments can jam the face, and delay that by over 100 K. Near or below the simulated amounts of O*, DFT's layers rebuild the face or react, so their saturation is unsure, and a real face may go on reacting."}, {"member": "Mo(CH2CHCHCH2)3", "note": "No temperature can be given in rev-vdW-DF2, r²SCAN+rVV10, optB88-vdW and RPBE. As the precursor lands, a ligand already lets go of much of its hold on the metal, so its binding includes that, and its first barriers aren't those of the whole molecule. Whether a search finds such a form is partly chance, and can make similar precursors' binding differ by over 2 eV. The precursor's carbon has no sink in the model's main runs, so any that stays shuts the face, and limits the growth by assumption. A lack of deposition by the precursor alone, or a window's upper end, is therefore no sign that it's stable. In the other limit, if its carbon can also become graphite with no barrier, which may be too easy, the precursor alone first goes on depositing at 125 °C in rev-vdW-DF2. Only bare C atoms and chains become graphite, so any other fragments can jam the face, and delay that by over 100 K."}, {"member": "Mo(CO)6", "note": "Perhaps lower in RPBE. The precursor's carbon has no sink in the model's main runs, so any that stays shuts the face, and limits the growth by assumption. A lack of deposition by the precursor alone, or a window's upper end, is therefore no sign that it's stable. In the other limit, if its carbon can also become graphite with no barrier, which may be too easy, the precursor alone first goes on depositing at 125 °C in rev-vdW-DF2. Only bare C atoms and chains become graphite, so any other fragments can jam the face, and delay that by over 100 K. Near or below the simulated amounts of O*, DFT's layers rebuild the face or react, so their saturation is unsure, and a real face may go on reacting.", "rev-vdW-DF2": 398.0, "r²SCAN+rVV10": 423.0, "optB88-vdW": 398.0}, {"member": "Mo(N(CH3)2)4", "note": "No temperature can be given in rev-vdW-DF2, r²SCAN+rVV10, optB88-vdW and RPBE. The precursor's carbon has no sink in the model's main runs, so any that stays shuts the face, and limits the growth by assumption. A lack of deposition by the precursor alone, or a window's upper end, is therefore no sign that it's stable. In the other limit, if its carbon can also become graphite with no barrier, which may be too easy, the precursor alone first goes on depositing at 525 °C in rev-vdW-DF2. Only bare C atoms and chains become graphite, so any other fragments can jam the face, and delay that by over 100 K. Near or below the simulated amounts of CN*, DFT's layers rebuild the face or react, so their saturation is unsure, and a real face may go on reacting."}, {"member": "Mo(PF3)6", "note": "None up to 923 K in rev-vdW-DF2, r²SCAN+rVV10, optB88-vdW and RPBE."}, {"member": "Mo(PhEt)2", "note": "No temperature can be given in r²SCAN+rVV10 and RPBE. With shared crowding, 873 K. The precursor's carbon has no sink in the model's main runs, so any that stays shuts the face, and limits the growth by assumption. A lack of deposition by the precursor alone, or a window's upper end, is therefore no sign that it's stable. In the other limit, if its carbon can also become graphite with no barrier, which may be too easy, the precursor alone first goes on depositing at 200 °C in rev-vdW-DF2. Only bare C atoms and chains become graphite, so any other fragments can jam the face, and delay that by over 100 K.", "rev-vdW-DF2": 923.0, "optB88-vdW": 898.0}, {"member": "Mo(PhMe)2", "note": "No temperature can be given in rev-vdW-DF2, r²SCAN+rVV10, optB88-vdW and RPBE. Its outcome depends on steps whose tops weren't found. The precursor's carbon has no sink in the model's main runs, so any that stays shuts the face, and limits the growth by assumption. A lack of deposition by the precursor alone, or a window's upper end, is therefore no sign that it's stable. In the other limit, if its carbon can also become graphite with no barrier, which may be too easy, the precursor alone first goes on depositing at 100 °C in rev-vdW-DF2. Only bare C atoms and chains become graphite, so any other fragments can jam the face, and delay that by over 100 K."}, {"member": "Mo(acac)3", "note": "No temperature can be given in rev-vdW-DF2, r²SCAN+rVV10, optB88-vdW and RPBE. As the precursor lands, a ligand already lets go of much of its hold on the metal, so its binding includes that, and its first barriers aren't those of the whole molecule. Whether a search finds such a form is partly chance, and can make similar precursors' binding differ by over 2 eV. The precursor's carbon has no sink in the model's main runs, so any that stays shuts the face, and limits the growth by assumption. A lack of deposition by the precursor alone, or a window's upper end, is therefore no sign that it's stable. In the other limit, if its carbon can also become graphite with no barrier, which may be too easy, the precursor alone first goes on depositing at 625 °C in rev-vdW-DF2. Only bare C atoms and chains become graphite, so any other fragments can jam the face, and delay that by over 100 K. Near or below the simulated amounts of O*, DFT's layers rebuild the face or react, so their saturation is unsure, and a real face may go on reacting."}, {"member": "MoCp(CO)2(NO)", "note": "No temperature can be given in rev-vdW-DF2, r²SCAN+rVV10, optB88-vdW and RPBE. The precursor's carbon has no sink in the model's main runs, so any that stays shuts the face, and limits the growth by assumption. A lack of deposition by the precursor alone, or a window's upper end, is therefore no sign that it's stable. In the other limit, if its carbon can also become graphite with no barrier, which may be too easy, the precursor alone first goes on depositing at 575 °C in rev-vdW-DF2. Only bare C atoms and chains become graphite, so any other fragments can jam the face, and delay that by over 100 K. Near or below the simulated amounts of O*, DFT's layers rebuild the face or react, so their saturation is unsure, and a real face may go on reacting."}, {"member": "MoCp2Cl2", "note": "No temperature can be given in rev-vdW-DF2, r²SCAN+rVV10, optB88-vdW and RPBE. As the precursor lands, a ligand already lets go of much of its hold on the metal, so its binding includes that, and its first barriers aren't those of the whole molecule. Whether a search finds such a form is partly chance, and can make similar precursors' binding differ by over 2 eV. The precursor's carbon has no sink in the model's main runs, so any that stays shuts the face, and limits the growth by assumption. A lack of deposition by the precursor alone, or a window's upper end, is therefore no sign that it's stable. In the other limit, if its carbon can also become graphite with no barrier, which may be too easy, the precursor alone first goes on depositing at 400 °C in rev-vdW-DF2. Only bare C atoms and chains become graphite, so any other fragments can jam the face, and delay that by over 100 K."}, {"member": "MoH2(EtCp)2", "note": "No temperature can be given in rev-vdW-DF2, r²SCAN+rVV10 and optB88-vdW. As the precursor lands, a ligand already lets go of much of its hold on the metal, so its binding includes that, and its first barriers aren't those of the whole molecule. Whether a search finds such a form is partly chance, and can make similar precursors' binding differ by over 2 eV. The precursor's carbon has no sink in the model's main runs, so any that stays shuts the face, and limits the growth by assumption. A lack of deposition by the precursor alone, or a window's upper end, is therefore no sign that it's stable. In the other limit, if its carbon can also become graphite with no barrier, which may be too easy, the precursor alone first goes on depositing at 200 °C in rev-vdW-DF2. Only bare C atoms and chains become graphite, so any other fragments can jam the face, and delay that by over 100 K.", "RPBE": 398.0}, {"member": "MoH2Cp2", "note": "No temperature can be given in rev-vdW-DF2, r²SCAN+rVV10, optB88-vdW and RPBE. As the precursor lands, a ligand already lets go of much of its hold on the metal, so its binding includes that, and its first barriers aren't those of the whole molecule. Whether a search finds such a form is partly chance, and can make similar precursors' binding differ by over 2 eV. The precursor's carbon has no sink in the model's main runs, so any that stays shuts the face, and limits the growth by assumption. A lack of deposition by the precursor alone, or a window's upper end, is therefore no sign that it's stable. In the other limit, if its carbon can also become graphite with no barrier, which may be too easy, the precursor alone first goes on depositing at 75 °C in rev-vdW-DF2. Only bare C atoms and chains become graphite, so any other fragments can jam the face, and delay that by over 100 K."}, {"member": "MoHCp(CO)3", "note": "No temperature can be given in rev-vdW-DF2, r²SCAN+rVV10 and optB88-vdW. The precursor's carbon has no sink in the model's main runs, so any that stays shuts the face, and limits the growth by assumption. A lack of deposition by the precursor alone, or a window's upper end, is therefore no sign that it's stable. In the other limit, if its carbon can also become graphite with no barrier, which may be too easy, the precursor alone first goes on depositing at 250 °C in rev-vdW-DF2. Only bare C atoms and chains become graphite, so any other fragments can jam the face, and delay that by over 100 K. Near or below the simulated amounts of O*, DFT's layers rebuild the face or react, so their saturation is unsure, and a real face may go on reacting.", "RPBE": 523.0}, {"member": "MoO2(acac)2", "note": "No temperature can be given in rev-vdW-DF2, r²SCAN+rVV10, optB88-vdW and RPBE. The precursor's carbon has no sink in the model's main runs, so any that stays shuts the face, and limits the growth by assumption. A lack of deposition by the precursor alone, or a window's upper end, is therefore no sign that it's stable. In the other limit, if its carbon can also become graphite with no barrier, which may be too easy, the precursor alone first goes on depositing at 625 °C in rev-vdW-DF2. Only bare C atoms and chains become graphite, so any other fragments can jam the face, and delay that by over 100 K. Near or below the simulated amounts of O*, DFT's layers rebuild the face or react, so their saturation is unsure, and a real face may go on reacting."}]}, {"quantity": "the lowest temperature at which one dose of the precursor by itself leaves a C atom a nm² in broken ligands, in K", "methods_and_checks": ["Our own mean-field simulations of thermal ALD on one face of the film, every 25 °C from 50 to 650 °C, with rate constants from plane-wave DFT: rev-vdW-DF2's structures and vibrations, and each functional's single points. Doses are 10 Pa of the precursor for 2 s and 100 Pa of each co-reactant for 10 s. optB88-vdW is close kin to rev-vdW-DF2, and RPBE has no dispersion, which can give a molecule a false barrier to landing. The model has only the film's own surface and buries free carbon only where a quantity says so, so it can miss the decomposition that ends a real window. It assumes that by-products never return, so that an uphill cycle can run, that a dose of Si or B limits itself, and that just one layer of a compound film can react in a cycle, and mixes freely. It also assumes that H and a co-reactant's own species don't crowd the precursor's, though in DFT's layers they do. Many windows rest on that, so a note gives rev-vdW-DF2's value with shared crowding where it differs. Each cycle has its own list of steps, whose choice can change a carbon-bearing precursor's growth hundreds of times, and decide whether there is any. A full layer can jam, since a step's products need their whole size in it, which can give a false lack of growth. Growth can be very sensitive to those sizes: making one residue 7% smaller cut one cycle's a hundredfold, and giving fragments that differ only in H their own sizes, in place of one, moved some onsets by over 200 K, in several functionals alike. Growth counts as the film's where it's near its composition, the precursor doesn't go on depositing with its residues, and no one foreign solid stays favoured, with over one atom a nm² of its foreign elements on the face, through all the doses (in unlimited growth, the precursor's) of the last cycle, or of most of the last ones where they swing. One usually is after some dose, so a real film may be impure. Growth doesn't count as self-limited where a longer dose of the precursor, or of a co-reactant with Al or Zn, was found to raise the deposit steeply, to several layers. All four functionals put every checked deposition from a halide, a carbonyl or RuO4 too far uphill, by about half of its enthalpy's mean size, so a lack of growth, or etching, may be false even where they agree. This model missed our pass mark against published processes (70% of each outcome right, and temperatures within 50 K, better than guessing their median and 75% in order). So did an earlier version, whose cases guided its changes. It ran at its own doses, on flat faces, and is fitted to no case, but wasn't built blind to any. Growth counted, self-limited or not, at any temperature that the paper tried, unless one foreign solid stayed favoured. The figures are rev-vdW-DF2's. Its new cases are too few for a pass. Of 6 processes that grew the metal, it grew it in 3, but all of those are just old cases with one more dose. In 6 that grew an oxide or a nitride, it grew no metal, but nothing else either. For 7 precursors, its temperatures of decomposition were a mean 219 K from the published ones (42% of the absolute temperature; +162 K with its sign), or 120 K (23%; +40 K) if their carbon can become graphite, against 85 K for guessing their median. Many of the published ones are only upper bounds, and one is disputed. On the old cases, which are no test of the changes, it grew the metal in 19 of the 24 that did (RPBE in 4, and rev-vdW-DF2 in 2 if every adsorbate crowds every other), and wrongly in 3 of the 11 that didn't. It was off by 78 K (16%; +58 K) in 18 lowest reported temperatures of growth, against 47 K for guessing, and by 267 K (50%; +255 K) in 8 of decomposition, or 126 K (24%; +37 K) with graphite, against 86 K. Temperatures outside 50 to 650 °C count as those ends, and without graphite 9 of the 15 precursors didn't decompose below 650 °C. Most of the processes that grew the metal burn the ligands of Ru, Rh or Ir, and none confirms the model's growth from a chloride, or of a silicide or an aluminide. The model also missed our pass mark on published processes for Co, Cu, Ni, Pt, W and four nitrides, with no silicide or aluminide among them. They were listed beforehand, but the model was then changed after runs on closely related cycles, and a few weren't calculated. In rev-vdW-DF2 it grew the metal in 13 of 15 that did (7 if every adsorbate crowds every other, and 4 in RPBE), though two of those were only a Cu precursor's own decomposition. The count stayed at 13 until more of nitrogen's steps were added, which made it 14, but that came after these results had been seen, so the gain is no test. It grew the metal in just 2 of 12 more that had been set aside as poorer tests. It grew a conducting nitride in 2 of 10 that did, and only from 450 °C. Of 28 that gave an oxide, another nitride or nothing, it wrongly grew the conductor in 11 (4 with that crowding), and nothing in 14. With O₂ or O₃ as the only co-reactant, all 12 processes of Co, Cu, Ni and W really gave oxides, but it gave the metal in 7. It was off by a mean 122 K (23% of the absolute temperature; +89 K with its sign) in 11 lowest reported temperatures of growth, most of all on the nitrides, against 79 K for guessing their median. In 11 temperatures of decomposition, many only bounds and none on Cu or Ni, it was off by 264 K (51%; +264 K), or 135 K (26%; +84 K) with graphite, against 66 K. Those figures count as 650 °C the 2 that didn't grow below that, and the 7 that didn't decompose (1 with graphite)."], "members": [{"member": "Mo((CH3)3CN)2(N(CH3)2)2", "note": "None up to 923 K in RPBE. Perhaps lower in rev-vdW-DF2, r²SCAN+rVV10 and optB88-vdW. The precursor's carbon has no sink in the model's main runs, so any that stays shuts the face, and limits the growth by assumption. A lack of deposition by the precursor alone, or a window's upper end, is therefore no sign that it's stable. In the other limit, if its carbon can also become graphite with no barrier, which may be too easy, the precursor alone first goes on depositing at 550 °C in rev-vdW-DF2. Only bare C atoms and chains become graphite, so any other fragments can jam the face, and delay that by over 100 K. Near or below the simulated amounts of CN*, DFT's layers rebuild the face or react, so their saturation is unsure, and a real face may go on reacting."}, {"member": "Mo((CH3)3CN)2Cl2", "note": "Perhaps lower in rev-vdW-DF2, r²SCAN+rVV10, optB88-vdW and RPBE. The precursor's carbon has no sink in the model's main runs, so any that stays shuts the face, and limits the growth by assumption. A lack of deposition by the precursor alone, or a window's upper end, is therefore no sign that it's stable. In the other limit, if its carbon can also become graphite with no barrier, which may be too easy, the precursor alone first goes on depositing at 625 °C in rev-vdW-DF2. Only bare C atoms and chains become graphite, so any other fragments can jam the face, and delay that by over 100 K."}, {"member": "Mo(C6H6)(CO)3", "note": "At 350 °C in rev-vdW-DF2 the deposit rises in step with the precursor's dose, though the precursor alone deposits almost nothing. That run has only the shared steps, and may crowd the precursor's own O, N or Si differently, so either result may be false. The precursor's carbon has no sink in the model's main runs, so any that stays shuts the face, and limits the growth by assumption. A lack of deposition by the precursor alone, or a window's upper end, is therefore no sign that it's stable. In the other limit, if its carbon can also become graphite with no barrier, which may be too easy, the precursor alone first goes on depositing at 225 °C in rev-vdW-DF2. Only bare C atoms and chains become graphite, so any other fragments can jam the face, and delay that by over 100 K. Near or below the simulated amounts of O*, DFT's layers rebuild the face or react, so their saturation is unsure, and a real face may go on reacting.", "rev-vdW-DF2": 473.0, "r²SCAN+rVV10": 498.0, "optB88-vdW": 473.0, "RPBE": 373.0}, {"member": "Mo(C6H6)2", "note": "Perhaps lower in rev-vdW-DF2, r²SCAN+rVV10, optB88-vdW and RPBE. The precursor's carbon has no sink in the model's main runs, so any that stays shuts the face, and limits the growth by assumption. A lack of deposition by the precursor alone, or a window's upper end, is therefore no sign that it's stable. In the other limit, if its carbon can also become graphite with no barrier, which may be too easy, the precursor alone first goes on depositing at 150 °C in rev-vdW-DF2. Only bare C atoms and chains become graphite, so any other fragments can jam the face, and delay that by over 100 K."}, {"member": "Mo(CH2CHCH2)4", "note": "Perhaps lower in rev-vdW-DF2, r²SCAN+rVV10, optB88-vdW and RPBE. As the precursor lands, a ligand already lets go of much of its hold on the metal, so its binding includes that, and its first barriers aren't those of the whole molecule. Whether a search finds such a form is partly chance, and can make similar precursors' binding differ by over 2 eV. The precursor's carbon has no sink in the model's main runs, so any that stays shuts the face, and limits the growth by assumption. A lack of deposition by the precursor alone, or a window's upper end, is therefore no sign that it's stable. In the other limit, if its carbon can also become graphite with no barrier, which may be too easy, the precursor alone first goes on depositing at 225 °C in rev-vdW-DF2. Only bare C atoms and chains become graphite, so any other fragments can jam the face, and delay that by over 100 K."}, {"member": "Mo(CH2CHCH2)Cp(CO)2", "note": "Perhaps lower in rev-vdW-DF2, r²SCAN+rVV10, optB88-vdW and RPBE. As the precursor lands, a ligand already lets go of much of its hold on the metal, so its binding includes that, and its first barriers aren't those of the whole molecule. Whether a search finds such a form is partly chance, and can make similar precursors' binding differ by over 2 eV. The precursor's carbon has no sink in the model's main runs, so any that stays shuts the face, and limits the growth by assumption. A lack of deposition by the precursor alone, or a window's upper end, is therefore no sign that it's stable. In the other limit, if its carbon can also become graphite with no barrier, which may be too easy, the precursor alone first goes on depositing at 525 °C in rev-vdW-DF2. Only bare C atoms and chains become graphite, so any other fragments can jam the face, and delay that by over 100 K. Near or below the simulated amounts of O*, DFT's layers rebuild the face or react, so their saturation is unsure, and a real face may go on reacting."}, {"member": "Mo(CH2CHCHCH2)3", "note": "Perhaps lower in rev-vdW-DF2, r²SCAN+rVV10, optB88-vdW and RPBE. As the precursor lands, a ligand already lets go of much of its hold on the metal, so its binding includes that, and its first barriers aren't those of the whole molecule. Whether a search finds such a form is partly chance, and can make similar precursors' binding differ by over 2 eV. The precursor's carbon has no sink in the model's main runs, so any that stays shuts the face, and limits the growth by assumption. A lack of deposition by the precursor alone, or a window's upper end, is therefore no sign that it's stable. In the other limit, if its carbon can also become graphite with no barrier, which may be too easy, the precursor alone first goes on depositing at 125 °C in rev-vdW-DF2. Only bare C atoms and chains become graphite, so any other fragments can jam the face, and delay that by over 100 K."}, {"member": "Mo(CO)6", "note": "The precursor's carbon has no sink in the model's main runs, so any that stays shuts the face, and limits the growth by assumption. A lack of deposition by the precursor alone, or a window's upper end, is therefore no sign that it's stable. In the other limit, if its carbon can also become graphite with no barrier, which may be too easy, the precursor alone first goes on depositing at 125 °C in rev-vdW-DF2. Only bare C atoms and chains become graphite, so any other fragments can jam the face, and delay that by over 100 K. Near or below the simulated amounts of O*, DFT's layers rebuild the face or react, so their saturation is unsure, and a real face may go on reacting.", "rev-vdW-DF2": 473.0, "r²SCAN+rVV10": 523.0, "optB88-vdW": 448.0, "RPBE": 398.0}, {"member": "Mo(N(CH3)2)4", "note": "Perhaps lower in rev-vdW-DF2, r²SCAN+rVV10, optB88-vdW and RPBE. The precursor's carbon has no sink in the model's main runs, so any that stays shuts the face, and limits the growth by assumption. A lack of deposition by the precursor alone, or a window's upper end, is therefore no sign that it's stable. In the other limit, if its carbon can also become graphite with no barrier, which may be too easy, the precursor alone first goes on depositing at 525 °C in rev-vdW-DF2. Only bare C atoms and chains become graphite, so any other fragments can jam the face, and delay that by over 100 K. Near or below the simulated amounts of CN*, DFT's layers rebuild the face or react, so their saturation is unsure, and a real face may go on reacting."}, {"member": "Mo(PhEt)2", "note": "None up to 923 K in RPBE. Perhaps lower in rev-vdW-DF2, r²SCAN+rVV10 and optB88-vdW. The precursor's carbon has no sink in the model's main runs, so any that stays shuts the face, and limits the growth by assumption. A lack of deposition by the precursor alone, or a window's upper end, is therefore no sign that it's stable. In the other limit, if its carbon can also become graphite with no barrier, which may be too easy, the precursor alone first goes on depositing at 200 °C in rev-vdW-DF2. Only bare C atoms and chains become graphite, so any other fragments can jam the face, and delay that by over 100 K."}, {"member": "Mo(PhMe)2", "note": "None up to 923 K in RPBE. Perhaps lower in rev-vdW-DF2, r²SCAN+rVV10 and optB88-vdW. Its outcome depends on steps whose tops weren't found. The precursor's carbon has no sink in the model's main runs, so any that stays shuts the face, and limits the growth by assumption. A lack of deposition by the precursor alone, or a window's upper end, is therefore no sign that it's stable. In the other limit, if its carbon can also become graphite with no barrier, which may be too easy, the precursor alone first goes on depositing at 100 °C in rev-vdW-DF2. Only bare C atoms and chains become graphite, so any other fragments can jam the face, and delay that by over 100 K."}, {"member": "Mo(acac)3", "note": "Perhaps lower in RPBE. With shared crowding, 373 K. As the precursor lands, a ligand already lets go of much of its hold on the metal, so its binding includes that, and its first barriers aren't those of the whole molecule. Whether a search finds such a form is partly chance, and can make similar precursors' binding differ by over 2 eV. The precursor's carbon has no sink in the model's main runs, so any that stays shuts the face, and limits the growth by assumption. A lack of deposition by the precursor alone, or a window's upper end, is therefore no sign that it's stable. In the other limit, if its carbon can also become graphite with no barrier, which may be too easy, the precursor alone first goes on depositing at 625 °C in rev-vdW-DF2. Only bare C atoms and chains become graphite, so any other fragments can jam the face, and delay that by over 100 K. Near or below the simulated amounts of O*, DFT's layers rebuild the face or react, so their saturation is unsure, and a real face may go on reacting.", "rev-vdW-DF2": 348.0, "r²SCAN+rVV10": 423.0, "optB88-vdW": 348.0}, {"member": "MoCp(CO)2(NO)", "note": "The precursor's carbon has no sink in the model's main runs, so any that stays shuts the face, and limits the growth by assumption. A lack of deposition by the precursor alone, or a window's upper end, is therefore no sign that it's stable. In the other limit, if its carbon can also become graphite with no barrier, which may be too easy, the precursor alone first goes on depositing at 575 °C in rev-vdW-DF2. Only bare C atoms and chains become graphite, so any other fragments can jam the face, and delay that by over 100 K. Near or below the simulated amounts of O*, DFT's layers rebuild the face or react, so their saturation is unsure, and a real face may go on reacting.", "rev-vdW-DF2": 673.0, "r²SCAN+rVV10": 723.0, "optB88-vdW": 698.0, "RPBE": 648.0}, {"member": "MoCp2Cl2", "note": "Perhaps lower in rev-vdW-DF2, r²SCAN+rVV10, optB88-vdW and RPBE. As the precursor lands, a ligand already lets go of much of its hold on the metal, so its binding includes that, and its first barriers aren't those of the whole molecule. Whether a search finds such a form is partly chance, and can make similar precursors' binding differ by over 2 eV. The precursor's carbon has no sink in the model's main runs, so any that stays shuts the face, and limits the growth by assumption. A lack of deposition by the precursor alone, or a window's upper end, is therefore no sign that it's stable. In the other limit, if its carbon can also become graphite with no barrier, which may be too easy, the precursor alone first goes on depositing at 400 °C in rev-vdW-DF2. Only bare C atoms and chains become graphite, so any other fragments can jam the face, and delay that by over 100 K."}, {"member": "MoH2(EtCp)2", "note": "Perhaps lower in rev-vdW-DF2, r²SCAN+rVV10, optB88-vdW and RPBE. As the precursor lands, a ligand already lets go of much of its hold on the metal, so its binding includes that, and its first barriers aren't those of the whole molecule. Whether a search finds such a form is partly chance, and can make similar precursors' binding differ by over 2 eV. The precursor's carbon has no sink in the model's main runs, so any that stays shuts the face, and limits the growth by assumption. A lack of deposition by the precursor alone, or a window's upper end, is therefore no sign that it's stable. In the other limit, if its carbon can also become graphite with no barrier, which may be too easy, the precursor alone first goes on depositing at 200 °C in rev-vdW-DF2. Only bare C atoms and chains become graphite, so any other fragments can jam the face, and delay that by over 100 K."}, {"member": "MoH2Cp2", "note": "Perhaps lower in rev-vdW-DF2, r²SCAN+rVV10, optB88-vdW and RPBE. As the precursor lands, a ligand already lets go of much of its hold on the metal, so its binding includes that, and its first barriers aren't those of the whole molecule. Whether a search finds such a form is partly chance, and can make similar precursors' binding differ by over 2 eV. The precursor's carbon has no sink in the model's main runs, so any that stays shuts the face, and limits the growth by assumption. A lack of deposition by the precursor alone, or a window's upper end, is therefore no sign that it's stable. In the other limit, if its carbon can also become graphite with no barrier, which may be too easy, the precursor alone first goes on depositing at 75 °C in rev-vdW-DF2. Only bare C atoms and chains become graphite, so any other fragments can jam the face, and delay that by over 100 K."}, {"member": "MoHCp(CO)3", "note": "With shared crowding, 473 K. The precursor's carbon has no sink in the model's main runs, so any that stays shuts the face, and limits the growth by assumption. A lack of deposition by the precursor alone, or a window's upper end, is therefore no sign that it's stable. In the other limit, if its carbon can also become graphite with no barrier, which may be too easy, the precursor alone first goes on depositing at 250 °C in rev-vdW-DF2. Only bare C atoms and chains become graphite, so any other fragments can jam the face, and delay that by over 100 K. Near or below the simulated amounts of O*, DFT's layers rebuild the face or react, so their saturation is unsure, and a real face may go on reacting.", "rev-vdW-DF2": 523.0, "r²SCAN+rVV10": 548.0, "optB88-vdW": 498.0, "RPBE": 448.0}, {"member": "MoO2(acac)2", "note": "Perhaps lower in rev-vdW-DF2, r²SCAN+rVV10, optB88-vdW and RPBE. The precursor's carbon has no sink in the model's main runs, so any that stays shuts the face, and limits the growth by assumption. A lack of deposition by the precursor alone, or a window's upper end, is therefore no sign that it's stable. In the other limit, if its carbon can also become graphite with no barrier, which may be too easy, the precursor alone first goes on depositing at 625 °C in rev-vdW-DF2. Only bare C atoms and chains become graphite, so any other fragments can jam the face, and delay that by over 100 K. Near or below the simulated amounts of O*, DFT's layers rebuild the face or react, so their saturation is unsure, and a real face may go on reacting."}]}, {"quantity": "the lowest temperature at which the precursor by itself goes on depositing if its carbon can also become graphite with no barrier, in K", "methods_and_checks": ["Our own mean-field simulations of thermal ALD on one face of the film, every 25 °C from 50 to 650 °C, with rate constants from plane-wave DFT: rev-vdW-DF2's structures and vibrations, and each functional's single points. Doses are 10 Pa of the precursor for 2 s and 100 Pa of each co-reactant for 10 s. optB88-vdW is close kin to rev-vdW-DF2, and RPBE has no dispersion, which can give a molecule a false barrier to landing. The model has only the film's own surface and buries free carbon only where a quantity says so, so it can miss the decomposition that ends a real window. It assumes that by-products never return, so that an uphill cycle can run, that a dose of Si or B limits itself, and that just one layer of a compound film can react in a cycle, and mixes freely. It also assumes that H and a co-reactant's own species don't crowd the precursor's, though in DFT's layers they do. Many windows rest on that, so a note gives rev-vdW-DF2's value with shared crowding where it differs. Each cycle has its own list of steps, whose choice can change a carbon-bearing precursor's growth hundreds of times, and decide whether there is any. A full layer can jam, since a step's products need their whole size in it, which can give a false lack of growth. Growth can be very sensitive to those sizes: making one residue 7% smaller cut one cycle's a hundredfold, and giving fragments that differ only in H their own sizes, in place of one, moved some onsets by over 200 K, in several functionals alike. Growth counts as the film's where it's near its composition, the precursor doesn't go on depositing with its residues, and no one foreign solid stays favoured, with over one atom a nm² of its foreign elements on the face, through all the doses (in unlimited growth, the precursor's) of the last cycle, or of most of the last ones where they swing. One usually is after some dose, so a real film may be impure. Growth doesn't count as self-limited where a longer dose of the precursor, or of a co-reactant with Al or Zn, was found to raise the deposit steeply, to several layers. All four functionals put every checked deposition from a halide, a carbonyl or RuO4 too far uphill, by about half of its enthalpy's mean size, so a lack of growth, or etching, may be false even where they agree. This model missed our pass mark against published processes (70% of each outcome right, and temperatures within 50 K, better than guessing their median and 75% in order). So did an earlier version, whose cases guided its changes. It ran at its own doses, on flat faces, and is fitted to no case, but wasn't built blind to any. Growth counted, self-limited or not, at any temperature that the paper tried, unless one foreign solid stayed favoured. The figures are rev-vdW-DF2's. Its new cases are too few for a pass. Of 6 processes that grew the metal, it grew it in 3, but all of those are just old cases with one more dose. In 6 that grew an oxide or a nitride, it grew no metal, but nothing else either. For 7 precursors, its temperatures of decomposition were a mean 219 K from the published ones (42% of the absolute temperature; +162 K with its sign), or 120 K (23%; +40 K) if their carbon can become graphite, against 85 K for guessing their median. Many of the published ones are only upper bounds, and one is disputed. On the old cases, which are no test of the changes, it grew the metal in 19 of the 24 that did (RPBE in 4, and rev-vdW-DF2 in 2 if every adsorbate crowds every other), and wrongly in 3 of the 11 that didn't. It was off by 78 K (16%; +58 K) in 18 lowest reported temperatures of growth, against 47 K for guessing, and by 267 K (50%; +255 K) in 8 of decomposition, or 126 K (24%; +37 K) with graphite, against 86 K. Temperatures outside 50 to 650 °C count as those ends, and without graphite 9 of the 15 precursors didn't decompose below 650 °C. Most of the processes that grew the metal burn the ligands of Ru, Rh or Ir, and none confirms the model's growth from a chloride, or of a silicide or an aluminide. The model also missed our pass mark on published processes for Co, Cu, Ni, Pt, W and four nitrides, with no silicide or aluminide among them. They were listed beforehand, but the model was then changed after runs on closely related cycles, and a few weren't calculated. In rev-vdW-DF2 it grew the metal in 13 of 15 that did (7 if every adsorbate crowds every other, and 4 in RPBE), though two of those were only a Cu precursor's own decomposition. The count stayed at 13 until more of nitrogen's steps were added, which made it 14, but that came after these results had been seen, so the gain is no test. It grew the metal in just 2 of 12 more that had been set aside as poorer tests. It grew a conducting nitride in 2 of 10 that did, and only from 450 °C. Of 28 that gave an oxide, another nitride or nothing, it wrongly grew the conductor in 11 (4 with that crowding), and nothing in 14. With O₂ or O₃ as the only co-reactant, all 12 processes of Co, Cu, Ni and W really gave oxides, but it gave the metal in 7. It was off by a mean 122 K (23% of the absolute temperature; +89 K with its sign) in 11 lowest reported temperatures of growth, most of all on the nitrides, against 79 K for guessing their median. In 11 temperatures of decomposition, many only bounds and none on Cu or Ni, it was off by 264 K (51%; +264 K), or 135 K (26%; +84 K) with graphite, against 66 K. Those figures count as 650 °C the 2 that didn't grow below that, and the 7 that didn't decompose (1 with graphite)."], "members": [{"member": "Mo((CH3)3CN)2(N(CH3)2)2", "note": "No temperature can be given in RPBE. The precursor's carbon has no sink in the model's main runs, so any that stays shuts the face, and limits the growth by assumption. A lack of deposition by the precursor alone, or a window's upper end, is therefore no sign that it's stable. In the other limit, if its carbon can also become graphite with no barrier, which may be too easy, the precursor alone first goes on depositing at 550 °C in rev-vdW-DF2. Only bare C atoms and chains become graphite, so any other fragments can jam the face, and delay that by over 100 K. Near or below the simulated amounts of CN*, DFT's layers rebuild the face or react, so their saturation is unsure, and a real face may go on reacting.", "rev-vdW-DF2": 823.0, "r²SCAN+rVV10": 873.0, "optB88-vdW": 823.0}, {"member": "Mo((CH3)3CN)2Cl2", "note": "No temperature can be given in RPBE. With shared crowding, none. The precursor's carbon has no sink in the model's main runs, so any that stays shuts the face, and limits the growth by assumption. A lack of deposition by the precursor alone, or a window's upper end, is therefore no sign that it's stable. In the other limit, if its carbon can also become graphite with no barrier, which may be too easy, the precursor alone first goes on depositing at 625 °C in rev-vdW-DF2. Only bare C atoms and chains become graphite, so any other fragments can jam the face, and delay that by over 100 K.", "rev-vdW-DF2": 898.0, "r²SCAN+rVV10": 873.0, "optB88-vdW": 898.0}, {"member": "Mo(C6H6)(CO)3", "note": "At 350 °C in rev-vdW-DF2 the deposit rises in step with the precursor's dose, though the precursor alone deposits almost nothing. That run has only the shared steps, and may crowd the precursor's own O, N or Si differently, so either result may be false. The precursor's carbon has no sink in the model's main runs, so any that stays shuts the face, and limits the growth by assumption. A lack of deposition by the precursor alone, or a window's upper end, is therefore no sign that it's stable. In the other limit, if its carbon can also become graphite with no barrier, which may be too easy, the precursor alone first goes on depositing at 225 °C in rev-vdW-DF2. Only bare C atoms and chains become graphite, so any other fragments can jam the face, and delay that by over 100 K. Near or below the simulated amounts of O*, DFT's layers rebuild the face or react, so their saturation is unsure, and a real face may go on reacting.", "rev-vdW-DF2": 498.0, "r²SCAN+rVV10": 523.0, "optB88-vdW": 498.0, "RPBE": 373.0}, {"member": "Mo(C6H6)2", "note": "Perhaps lower in RPBE. The precursor's carbon has no sink in the model's main runs, so any that stays shuts the face, and limits the growth by assumption. A lack of deposition by the precursor alone, or a window's upper end, is therefore no sign that it's stable. In the other limit, if its carbon can also become graphite with no barrier, which may be too easy, the precursor alone first goes on depositing at 150 °C in rev-vdW-DF2. Only bare C atoms and chains become graphite, so any other fragments can jam the face, and delay that by over 100 K.", "rev-vdW-DF2": 423.0, "r²SCAN+rVV10": 423.0, "optB88-vdW": 423.0}, {"member": "Mo(CH2CHCH2)4", "note": "As the precursor lands, a ligand already lets go of much of its hold on the metal, so its binding includes that, and its first barriers aren't those of the whole molecule. Whether a search finds such a form is partly chance, and can make similar precursors' binding differ by over 2 eV. The precursor's carbon has no sink in the model's main runs, so any that stays shuts the face, and limits the growth by assumption. A lack of deposition by the precursor alone, or a window's upper end, is therefore no sign that it's stable. In the other limit, if its carbon can also become graphite with no barrier, which may be too easy, the precursor alone first goes on depositing at 225 °C in rev-vdW-DF2. Only bare C atoms and chains become graphite, so any other fragments can jam the face, and delay that by over 100 K.", "rev-vdW-DF2": 498.0, "r²SCAN+rVV10": 523.0, "optB88-vdW": 448.0, "RPBE": 448.0}, {"member": "Mo(CH2CHCH2)Cp(CO)2", "note": "With shared crowding, 748 K. As the precursor lands, a ligand already lets go of much of its hold on the metal, so its binding includes that, and its first barriers aren't those of the whole molecule. Whether a search finds such a form is partly chance, and can make similar precursors' binding differ by over 2 eV. The precursor's carbon has no sink in the model's main runs, so any that stays shuts the face, and limits the growth by assumption. A lack of deposition by the precursor alone, or a window's upper end, is therefore no sign that it's stable. In the other limit, if its carbon can also become graphite with no barrier, which may be too easy, the precursor alone first goes on depositing at 525 °C in rev-vdW-DF2. Only bare C atoms and chains become graphite, so any other fragments can jam the face, and delay that by over 100 K. Near or below the simulated amounts of O*, DFT's layers rebuild the face or react, so their saturation is unsure, and a real face may go on reacting.", "rev-vdW-DF2": 798.0, "r²SCAN+rVV10": 873.0, "optB88-vdW": 823.0}, {"member": "Mo(CH2CHCHCH2)3", "note": "As the precursor lands, a ligand already lets go of much of its hold on the metal, so its binding includes that, and its first barriers aren't those of the whole molecule. Whether a search finds such a form is partly chance, and can make similar precursors' binding differ by over 2 eV. The precursor's carbon has no sink in the model's main runs, so any that stays shuts the face, and limits the growth by assumption. A lack of deposition by the precursor alone, or a window's upper end, is therefore no sign that it's stable. In the other limit, if its carbon can also become graphite with no barrier, which may be too easy, the precursor alone first goes on depositing at 125 °C in rev-vdW-DF2. Only bare C atoms and chains become graphite, so any other fragments can jam the face, and delay that by over 100 K.", "rev-vdW-DF2": 398.0, "r²SCAN+rVV10": 423.0, "optB88-vdW": 348.0, "RPBE": 348.0}, {"member": "Mo(CO)6", "note": "Perhaps lower in RPBE. The precursor's carbon has no sink in the model's main runs, so any that stays shuts the face, and limits the growth by assumption. A lack of deposition by the precursor alone, or a window's upper end, is therefore no sign that it's stable. In the other limit, if its carbon can also become graphite with no barrier, which may be too easy, the precursor alone first goes on depositing at 125 °C in rev-vdW-DF2. Only bare C atoms and chains become graphite, so any other fragments can jam the face, and delay that by over 100 K. Near or below the simulated amounts of O*, DFT's layers rebuild the face or react, so their saturation is unsure, and a real face may go on reacting.", "rev-vdW-DF2": 398.0, "r²SCAN+rVV10": 423.0, "optB88-vdW": 398.0}, {"member": "Mo(N(CH3)2)4", "note": "No temperature can be given in RPBE. The precursor's carbon has no sink in the model's main runs, so any that stays shuts the face, and limits the growth by assumption. A lack of deposition by the precursor alone, or a window's upper end, is therefore no sign that it's stable. In the other limit, if its carbon can also become graphite with no barrier, which may be too easy, the precursor alone first goes on depositing at 525 °C in rev-vdW-DF2. Only bare C atoms and chains become graphite, so any other fragments can jam the face, and delay that by over 100 K. Near or below the simulated amounts of CN*, DFT's layers rebuild the face or react, so their saturation is unsure, and a real face may go on reacting.", "rev-vdW-DF2": 798.0, "r²SCAN+rVV10": 848.0, "optB88-vdW": 798.0}, {"member": "Mo(PhEt)2", "note": "No temperature can be given in RPBE. The precursor's carbon has no sink in the model's main runs, so any that stays shuts the face, and limits the growth by assumption. A lack of deposition by the precursor alone, or a window's upper end, is therefore no sign that it's stable. In the other limit, if its carbon can also become graphite with no barrier, which may be too easy, the precursor alone first goes on depositing at 200 °C in rev-vdW-DF2. Only bare C atoms and chains become graphite, so any other fragments can jam the face, and delay that by over 100 K.", "rev-vdW-DF2": 473.0, "r²SCAN+rVV10": 523.0, "optB88-vdW": 473.0}, {"member": "Mo(PhMe)2", "note": "No temperature can be given in RPBE. Its outcome depends on steps whose tops weren't found. The precursor's carbon has no sink in the model's main runs, so any that stays shuts the face, and limits the growth by assumption. A lack of deposition by the precursor alone, or a window's upper end, is therefore no sign that it's stable. In the other limit, if its carbon can also become graphite with no barrier, which may be too easy, the precursor alone first goes on depositing at 100 °C in rev-vdW-DF2. Only bare C atoms and chains become graphite, so any other fragments can jam the face, and delay that by over 100 K.", "rev-vdW-DF2": 373.0, "r²SCAN+rVV10": 373.0, "optB88-vdW": 373.0}, {"member": "Mo(acac)3", "note": "No temperature can be given in r²SCAN+rVV10 and RPBE. As the precursor lands, a ligand already lets go of much of its hold on the metal, so its binding includes that, and its first barriers aren't those of the whole molecule. Whether a search finds such a form is partly chance, and can make similar precursors' binding differ by over 2 eV. The precursor's carbon has no sink in the model's main runs, so any that stays shuts the face, and limits the growth by assumption. A lack of deposition by the precursor alone, or a window's upper end, is therefore no sign that it's stable. In the other limit, if its carbon can also become graphite with no barrier, which may be too easy, the precursor alone first goes on depositing at 625 °C in rev-vdW-DF2. Only bare C atoms and chains become graphite, so any other fragments can jam the face, and delay that by over 100 K. Near or below the simulated amounts of O*, DFT's layers rebuild the face or react, so their saturation is unsure, and a real face may go on reacting.", "rev-vdW-DF2": 898.0, "optB88-vdW": 898.0}, {"member": "MoCp(CO)2(NO)", "note": "The precursor's carbon has no sink in the model's main runs, so any that stays shuts the face, and limits the growth by assumption. A lack of deposition by the precursor alone, or a window's upper end, is therefore no sign that it's stable. In the other limit, if its carbon can also become graphite with no barrier, which may be too easy, the precursor alone first goes on depositing at 575 °C in rev-vdW-DF2. Only bare C atoms and chains become graphite, so any other fragments can jam the face, and delay that by over 100 K. Near or below the simulated amounts of O*, DFT's layers rebuild the face or react, so their saturation is unsure, and a real face may go on reacting.", "rev-vdW-DF2": 848.0, "r²SCAN+rVV10": 923.0, "optB88-vdW": 823.0, "RPBE": 873.0}, {"member": "MoCp2Cl2", "note": "As the precursor lands, a ligand already lets go of much of its hold on the metal, so its binding includes that, and its first barriers aren't those of the whole molecule. Whether a search finds such a form is partly chance, and can make similar precursors' binding differ by over 2 eV. The precursor's carbon has no sink in the model's main runs, so any that stays shuts the face, and limits the growth by assumption. A lack of deposition by the precursor alone, or a window's upper end, is therefore no sign that it's stable. In the other limit, if its carbon can also become graphite with no barrier, which may be too easy, the precursor alone first goes on depositing at 400 °C in rev-vdW-DF2. Only bare C atoms and chains become graphite, so any other fragments can jam the face, and delay that by over 100 K.", "rev-vdW-DF2": 673.0, "r²SCAN+rVV10": 548.0, "optB88-vdW": 673.0, "RPBE": 698.0}, {"member": "MoH2(EtCp)2", "note": "As the precursor lands, a ligand already lets go of much of its hold on the metal, so its binding includes that, and its first barriers aren't those of the whole molecule. Whether a search finds such a form is partly chance, and can make similar precursors' binding differ by over 2 eV. The precursor's carbon has no sink in the model's main runs, so any that stays shuts the face, and limits the growth by assumption. A lack of deposition by the precursor alone, or a window's upper end, is therefore no sign that it's stable. In the other limit, if its carbon can also become graphite with no barrier, which may be too easy, the precursor alone first goes on depositing at 200 °C in rev-vdW-DF2. Only bare C atoms and chains become graphite, so any other fragments can jam the face, and delay that by over 100 K.", "rev-vdW-DF2": 473.0, "r²SCAN+rVV10": 498.0, "optB88-vdW": 473.0, "RPBE": 423.0}, {"member": "MoH2Cp2", "note": "With shared crowding, 473 K. As the precursor lands, a ligand already lets go of much of its hold on the metal, so its binding includes that, and its first barriers aren't those of the whole molecule. Whether a search finds such a form is partly chance, and can make similar precursors' binding differ by over 2 eV. The precursor's carbon has no sink in the model's main runs, so any that stays shuts the face, and limits the growth by assumption. A lack of deposition by the precursor alone, or a window's upper end, is therefore no sign that it's stable. In the other limit, if its carbon can also become graphite with no barrier, which may be too easy, the precursor alone first goes on depositing at 75 °C in rev-vdW-DF2. Only bare C atoms and chains become graphite, so any other fragments can jam the face, and delay that by over 100 K.", "rev-vdW-DF2": 348.0, "r²SCAN+rVV10": 373.0, "optB88-vdW": 448.0, "RPBE": 373.0}, {"member": "MoHCp(CO)3", "note": "With shared crowding, 473 K. The precursor's carbon has no sink in the model's main runs, so any that stays shuts the face, and limits the growth by assumption. A lack of deposition by the precursor alone, or a window's upper end, is therefore no sign that it's stable. In the other limit, if its carbon can also become graphite with no barrier, which may be too easy, the precursor alone first goes on depositing at 250 °C in rev-vdW-DF2. Only bare C atoms and chains become graphite, so any other fragments can jam the face, and delay that by over 100 K. Near or below the simulated amounts of O*, DFT's layers rebuild the face or react, so their saturation is unsure, and a real face may go on reacting.", "rev-vdW-DF2": 523.0, "r²SCAN+rVV10": 548.0, "optB88-vdW": 498.0, "RPBE": 423.0}, {"member": "MoO2(acac)2", "note": "No temperature can be given in r²SCAN+rVV10 and RPBE. The precursor's carbon has no sink in the model's main runs, so any that stays shuts the face, and limits the growth by assumption. A lack of deposition by the precursor alone, or a window's upper end, is therefore no sign that it's stable. In the other limit, if its carbon can also become graphite with no barrier, which may be too easy, the precursor alone first goes on depositing at 625 °C in rev-vdW-DF2. Only bare C atoms and chains become graphite, so any other fragments can jam the face, and delay that by over 100 K. Near or below the simulated amounts of O*, DFT's layers rebuild the face or react, so their saturation is unsure, and a real face may go on reacting.", "rev-vdW-DF2": 898.0, "optB88-vdW": 898.0}]}, {"quantity": "the width of the film's window of self-limited growth up to 400 °C, in K (25 for each temperature in it)", "methods_and_checks": ["Our own mean-field simulations of thermal ALD on one face of the film, every 25 °C from 50 to 650 °C, with rate constants from plane-wave DFT: rev-vdW-DF2's structures and vibrations, and each functional's single points. Doses are 10 Pa of the precursor for 2 s and 100 Pa of each co-reactant for 10 s. optB88-vdW is close kin to rev-vdW-DF2, and RPBE has no dispersion, which can give a molecule a false barrier to landing. The model has only the film's own surface and buries free carbon only where a quantity says so, so it can miss the decomposition that ends a real window. It assumes that by-products never return, so that an uphill cycle can run, that a dose of Si or B limits itself, and that just one layer of a compound film can react in a cycle, and mixes freely. It also assumes that H and a co-reactant's own species don't crowd the precursor's, though in DFT's layers they do. Many windows rest on that, so a note gives rev-vdW-DF2's value with shared crowding where it differs. Each cycle has its own list of steps, whose choice can change a carbon-bearing precursor's growth hundreds of times, and decide whether there is any. A full layer can jam, since a step's products need their whole size in it, which can give a false lack of growth. Growth can be very sensitive to those sizes: making one residue 7% smaller cut one cycle's a hundredfold, and giving fragments that differ only in H their own sizes, in place of one, moved some onsets by over 200 K, in several functionals alike. Growth counts as the film's where it's near its composition, the precursor doesn't go on depositing with its residues, and no one foreign solid stays favoured, with over one atom a nm² of its foreign elements on the face, through all the doses (in unlimited growth, the precursor's) of the last cycle, or of most of the last ones where they swing. One usually is after some dose, so a real film may be impure. Growth doesn't count as self-limited where a longer dose of the precursor, or of a co-reactant with Al or Zn, was found to raise the deposit steeply, to several layers. All four functionals put every checked deposition from a halide, a carbonyl or RuO4 too far uphill, by about half of its enthalpy's mean size, so a lack of growth, or etching, may be false even where they agree. This model missed our pass mark against published processes (70% of each outcome right, and temperatures within 50 K, better than guessing their median and 75% in order). So did an earlier version, whose cases guided its changes. It ran at its own doses, on flat faces, and is fitted to no case, but wasn't built blind to any. Growth counted, self-limited or not, at any temperature that the paper tried, unless one foreign solid stayed favoured. The figures are rev-vdW-DF2's. Its new cases are too few for a pass. Of 6 processes that grew the metal, it grew it in 3, but all of those are just old cases with one more dose. In 6 that grew an oxide or a nitride, it grew no metal, but nothing else either. For 7 precursors, its temperatures of decomposition were a mean 219 K from the published ones (42% of the absolute temperature; +162 K with its sign), or 120 K (23%; +40 K) if their carbon can become graphite, against 85 K for guessing their median. Many of the published ones are only upper bounds, and one is disputed. On the old cases, which are no test of the changes, it grew the metal in 19 of the 24 that did (RPBE in 4, and rev-vdW-DF2 in 2 if every adsorbate crowds every other), and wrongly in 3 of the 11 that didn't. It was off by 78 K (16%; +58 K) in 18 lowest reported temperatures of growth, against 47 K for guessing, and by 267 K (50%; +255 K) in 8 of decomposition, or 126 K (24%; +37 K) with graphite, against 86 K. Temperatures outside 50 to 650 °C count as those ends, and without graphite 9 of the 15 precursors didn't decompose below 650 °C. Most of the processes that grew the metal burn the ligands of Ru, Rh or Ir, and none confirms the model's growth from a chloride, or of a silicide or an aluminide. The model also missed our pass mark on published processes for Co, Cu, Ni, Pt, W and four nitrides, with no silicide or aluminide among them. They were listed beforehand, but the model was then changed after runs on closely related cycles, and a few weren't calculated. In rev-vdW-DF2 it grew the metal in 13 of 15 that did (7 if every adsorbate crowds every other, and 4 in RPBE), though two of those were only a Cu precursor's own decomposition. The count stayed at 13 until more of nitrogen's steps were added, which made it 14, but that came after these results had been seen, so the gain is no test. It grew the metal in just 2 of 12 more that had been set aside as poorer tests. It grew a conducting nitride in 2 of 10 that did, and only from 450 °C. Of 28 that gave an oxide, another nitride or nothing, it wrongly grew the conductor in 11 (4 with that crowding), and nothing in 14. With O₂ or O₃ as the only co-reactant, all 12 processes of Co, Cu, Ni and W really gave oxides, but it gave the metal in 7. It was off by a mean 122 K (23% of the absolute temperature; +89 K with its sign) in 11 lowest reported temperatures of growth, most of all on the nitrides, against 79 K for guessing their median. In 11 temperatures of decomposition, many only bounds and none on Cu or Ni, it was off by 264 K (51%; +264 K), or 135 K (26%; +84 K) with graphite, against 66 K. Those figures count as 650 °C the 2 that didn't grow below that, and the 7 that didn't decompose (1 with graphite)."], "members": [{"member": "Mo((CH3)3CN)2(N(CH3)2)2", "note": "The precursor's carbon has no sink in the model's main runs, so any that stays shuts the face, and limits the growth by assumption. A lack of deposition by the precursor alone, or a window's upper end, is therefore no sign that it's stable. In the other limit, if its carbon can also become graphite with no barrier, which may be too easy, the precursor alone first goes on depositing at 550 °C in rev-vdW-DF2. Only bare C atoms and chains become graphite, so any other fragments can jam the face, and delay that by over 100 K. Near or below the simulated amounts of CN* and O*, DFT's layers rebuild the face or react, so their saturation is unsure, and a real face may go on reacting.", "rev-vdW-DF2": 0.0, "r²SCAN+rVV10": 0.0, "optB88-vdW": 0.0, "RPBE": 0.0}, {"member": "Mo((CH3)3CN)2Cl2", "note": "The precursor's carbon has no sink in the model's main runs, so any that stays shuts the face, and limits the growth by assumption. A lack of deposition by the precursor alone, or a window's upper end, is therefore no sign that it's stable. In the other limit, if its carbon can also become graphite with no barrier, which may be too easy, the precursor alone first goes on depositing at 625 °C in rev-vdW-DF2. Only bare C atoms and chains become graphite, so any other fragments can jam the face, and delay that by over 100 K. Near or below the simulated amounts of O*, DFT's layers rebuild the face or react, so their saturation is unsure, and a real face may go on reacting.", "rev-vdW-DF2": 0.0, "r²SCAN+rVV10": 0.0, "optB88-vdW": 0.0, "RPBE": 0.0}, {"member": "Mo(C6H6)(CO)3", "note": "At 350 °C in rev-vdW-DF2 the deposit rises in step with the precursor's dose, though the precursor alone deposits almost nothing. That run has only the shared steps, and may crowd the precursor's own O, N or Si differently, so either result may be false. The precursor's carbon has no sink in the model's main runs, so any that stays shuts the face, and limits the growth by assumption. A lack of deposition by the precursor alone, or a window's upper end, is therefore no sign that it's stable. In the other limit, if its carbon can also become graphite with no barrier, which may be too easy, the precursor alone first goes on depositing at 225 °C in rev-vdW-DF2. Only bare C atoms and chains become graphite, so any other fragments can jam the face, and delay that by over 100 K. Growth counts as self-limited at 650 °C in RPBE, though it's unlimited at a lower temperature. Only thresholds tell the two apart, so it may still rise in step with the dose. Near or below the simulated amounts of O*, DFT's layers rebuild the face or react, so their saturation is unsure, and a real face may go on reacting.", "rev-vdW-DF2": 0.0, "r²SCAN+rVV10": 0.0, "optB88-vdW": 0.0, "RPBE": 0.0}, {"member": "Mo(C6H6)2", "note": "The precursor's carbon has no sink in the model's main runs, so any that stays shuts the face, and limits the growth by assumption. A lack of deposition by the precursor alone, or a window's upper end, is therefore no sign that it's stable. In the other limit, if its carbon can also become graphite with no barrier, which may be too easy, the precursor alone first goes on depositing at 150 °C in rev-vdW-DF2. Only bare C atoms and chains become graphite, so any other fragments can jam the face, and delay that by over 100 K. Growth counts as self-limited at 525 to 650 °C in rev-vdW-DF2; 575 to 650 °C in r²SCAN+rVV10, though it's unlimited at a lower temperature. Only thresholds tell the two apart, so it may still rise in step with the dose. Growth counts as self-limited at 325 to 400 °C in RPBE, but may not be saturated, since at up to 100 K less the deposit rises steeply with a longer dose. Near or below the simulated amounts of O*, DFT's layers rebuild the face or react, so their saturation is unsure, and a real face may go on reacting.", "rev-vdW-DF2": 0.0, "r²SCAN+rVV10": 0.0, "optB88-vdW": 0.0, "RPBE": 0.0}, {"member": "Mo(CH2CHCH2)4", "note": "With shared crowding, 0 K. The precursor's own deposition leaves 0 K of rev-vdW-DF2's window if its carbon can also become graphite with no barrier. At 400 °C rev-vdW-DF2 favours solid C after Mo(CH2CHCH2)4, by 0.46 eV an atom; and MoO2 after N2O, by 1.63 eV an atom. The model keeps such atoms on top, for another dose to remove, so a real film may be less pure, or that solid. As the precursor lands, a ligand already lets go of much of its hold on the metal, so its binding includes that, and its first barriers aren't those of the whole molecule. Whether a search finds such a form is partly chance, and can make similar precursors' binding differ by over 2 eV. The precursor's carbon has no sink in the model's main runs, so any that stays shuts the face, and limits the growth by assumption. A lack of deposition by the precursor alone, or a window's upper end, is therefore no sign that it's stable. In the other limit, if its carbon can also become graphite with no barrier, which may be too easy, the precursor alone first goes on depositing at 225 °C in rev-vdW-DF2. Only bare C atoms and chains become graphite, so any other fragments can jam the face, and delay that by over 100 K. Near or below the simulated amounts of O*, DFT's layers rebuild the face or react, so their saturation is unsure, and a real face may go on reacting.", "rev-vdW-DF2": 25.0, "r²SCAN+rVV10": 0.0, "optB88-vdW": 25.0, "RPBE": 75.0}, {"member": "Mo(CH2CHCH2)Cp(CO)2", "note": "With shared crowding, 0 K. At 400 °C rev-vdW-DF2 favours solid C after Mo(CH2CHCH2)Cp(CO)2, by 0.78 eV an atom; and MoO2 after N2O, by 1.63 eV an atom. The model keeps such atoms on top, for another dose to remove, so a real film may be less pure, or that solid. As the precursor lands, a ligand already lets go of much of its hold on the metal, so its binding includes that, and its first barriers aren't those of the whole molecule. Whether a search finds such a form is partly chance, and can make similar precursors' binding differ by over 2 eV. The precursor's carbon has no sink in the model's main runs, so any that stays shuts the face, and limits the growth by assumption. A lack of deposition by the precursor alone, or a window's upper end, is therefore no sign that it's stable. In the other limit, if its carbon can also become graphite with no barrier, which may be too easy, the precursor alone first goes on depositing at 525 °C in rev-vdW-DF2. Only bare C atoms and chains become graphite, so any other fragments can jam the face, and delay that by over 100 K. Near or below the simulated amounts of O*, DFT's layers rebuild the face or react, so their saturation is unsure, and a real face may go on reacting.", "rev-vdW-DF2": 50.0, "r²SCAN+rVV10": 0.0, "optB88-vdW": 25.0, "RPBE": 100.0}, {"member": "Mo(CH2CHCHCH2)3", "note": "As the precursor lands, a ligand already lets go of much of its hold on the metal, so its binding includes that, and its first barriers aren't those of the whole molecule. Whether a search finds such a form is partly chance, and can make similar precursors' binding differ by over 2 eV. The precursor's carbon has no sink in the model's main runs, so any that stays shuts the face, and limits the growth by assumption. A lack of deposition by the precursor alone, or a window's upper end, is therefore no sign that it's stable. In the other limit, if its carbon can also become graphite with no barrier, which may be too easy, the precursor alone first goes on depositing at 125 °C in rev-vdW-DF2. Only bare C atoms and chains become graphite, so any other fragments can jam the face, and delay that by over 100 K. Near or below the simulated amounts of O*, DFT's layers rebuild the face or react, so their saturation is unsure, and a real face may go on reacting.", "rev-vdW-DF2": 0.0, "r²SCAN+rVV10": 0.0, "optB88-vdW": 0.0, "RPBE": 75.0}, {"member": "Mo(CO)6", "note": "The precursor's carbon has no sink in the model's main runs, so any that stays shuts the face, and limits the growth by assumption. A lack of deposition by the precursor alone, or a window's upper end, is therefore no sign that it's stable. In the other limit, if its carbon can also become graphite with no barrier, which may be too easy, the precursor alone first goes on depositing at 125 °C in rev-vdW-DF2. Only bare C atoms and chains become graphite, so any other fragments can jam the face, and delay that by over 100 K. Near or below the simulated amounts of O*, DFT's layers rebuild the face or react, so their saturation is unsure, and a real face may go on reacting.", "rev-vdW-DF2": 0.0, "r²SCAN+rVV10": 0.0, "optB88-vdW": 0.0, "RPBE": 0.0}, {"member": "Mo(N(CH3)2)4", "note": "The precursor's carbon has no sink in the model's main runs, so any that stays shuts the face, and limits the growth by assumption. A lack of deposition by the precursor alone, or a window's upper end, is therefore no sign that it's stable. In the other limit, if its carbon can also become graphite with no barrier, which may be too easy, the precursor alone first goes on depositing at 525 °C in rev-vdW-DF2. Only bare C atoms and chains become graphite, so any other fragments can jam the face, and delay that by over 100 K. Near or below the simulated amounts of CN* and O*, DFT's layers rebuild the face or react, so their saturation is unsure, and a real face may go on reacting.", "rev-vdW-DF2": 0.0, "r²SCAN+rVV10": 0.0, "optB88-vdW": 0.0, "RPBE": 0.0}, {"member": "Mo(PF3)6", "note": "Near or below the simulated amounts of O*, DFT's layers rebuild the face or react, so their saturation is unsure, and a real face may go on reacting.", "rev-vdW-DF2": 0.0, "r²SCAN+rVV10": 0.0, "optB88-vdW": 0.0, "RPBE": 0.0}, {"member": "Mo(PhEt)2", "note": "With shared crowding, 0 K. The precursor's own deposition leaves 0 K of rev-vdW-DF2's window if its carbon can also become graphite with no barrier. At 400 °C rev-vdW-DF2 favours solid MoC after Mo(PhEt)2, by 0.37 eV an atom; and MoO2 after N2O, by 1.63 eV an atom. The model keeps such atoms on top, for another dose to remove, so a real film may be less pure, or that solid. The precursor's carbon has no sink in the model's main runs, so any that stays shuts the face, and limits the growth by assumption. A lack of deposition by the precursor alone, or a window's upper end, is therefore no sign that it's stable. In the other limit, if its carbon can also become graphite with no barrier, which may be too easy, the precursor alone first goes on depositing at 200 °C in rev-vdW-DF2. Only bare C atoms and chains become graphite, so any other fragments can jam the face, and delay that by over 100 K. Near or below the simulated amounts of O*, DFT's layers rebuild the face or react, so their saturation is unsure, and a real face may go on reacting.", "rev-vdW-DF2": 50.0, "r²SCAN+rVV10": 0.0, "optB88-vdW": 25.0, "RPBE": 0.0}, {"member": "Mo(PhMe)2", "note": "With shared crowding, 0 K. The precursor's own deposition leaves 0 K of rev-vdW-DF2's window if its carbon can also become graphite with no barrier. At 400 °C rev-vdW-DF2 favours solid C after Mo(PhMe)2, by 0.43 eV an atom; and MoO2 after N2O, by 1.63 eV an atom. The model keeps such atoms on top, for another dose to remove, so a real film may be less pure, or that solid. Its outcome depends on steps whose tops weren't found. The precursor's carbon has no sink in the model's main runs, so any that stays shuts the face, and limits the growth by assumption. A lack of deposition by the precursor alone, or a window's upper end, is therefore no sign that it's stable. In the other limit, if its carbon can also become graphite with no barrier, which may be too easy, the precursor alone first goes on depositing at 100 °C in rev-vdW-DF2. Only bare C atoms and chains become graphite, so any other fragments can jam the face, and delay that by over 100 K. Near or below the simulated amounts of O*, DFT's layers rebuild the face or react, so their saturation is unsure, and a real face may go on reacting.", "rev-vdW-DF2": 50.0, "r²SCAN+rVV10": 0.0, "optB88-vdW": 50.0, "RPBE": 0.0}, {"member": "Mo(acac)3", "note": "As the precursor lands, a ligand already lets go of much of its hold on the metal, so its binding includes that, and its first barriers aren't those of the whole molecule. Whether a search finds such a form is partly chance, and can make similar precursors' binding differ by over 2 eV. The precursor's carbon has no sink in the model's main runs, so any that stays shuts the face, and limits the growth by assumption. A lack of deposition by the precursor alone, or a window's upper end, is therefore no sign that it's stable. In the other limit, if its carbon can also become graphite with no barrier, which may be too easy, the precursor alone first goes on depositing at 625 °C in rev-vdW-DF2. Only bare C atoms and chains become graphite, so any other fragments can jam the face, and delay that by over 100 K. Near or below the simulated amounts of O*, DFT's layers rebuild the face or react, so their saturation is unsure, and a real face may go on reacting.", "rev-vdW-DF2": 0.0, "r²SCAN+rVV10": 0.0, "optB88-vdW": 0.0, "RPBE": 50.0}, {"member": "MoCp(CO)2(NO)", "note": "The precursor's carbon has no sink in the model's main runs, so any that stays shuts the face, and limits the growth by assumption. A lack of deposition by the precursor alone, or a window's upper end, is therefore no sign that it's stable. In the other limit, if its carbon can also become graphite with no barrier, which may be too easy, the precursor alone first goes on depositing at 575 °C in rev-vdW-DF2. Only bare C atoms and chains become graphite, so any other fragments can jam the face, and delay that by over 100 K. At 400 °C in rev-vdW-DF2; 400 to 425 °C in optB88-vdW; 375 °C in RPBE the cycles don't settle, but swing, and their mean is given. Such swings need the model's uniform layer, and may not be real. Near or below the simulated amounts of O*, DFT's layers rebuild the face or react, so their saturation is unsure, and a real face may go on reacting.", "rev-vdW-DF2": 0.0, "r²SCAN+rVV10": 0.0, "optB88-vdW": 0.0, "RPBE": 0.0}, {"member": "MoCp2Cl2", "note": "As the precursor lands, a ligand already lets go of much of its hold on the metal, so its binding includes that, and its first barriers aren't those of the whole molecule. Whether a search finds such a form is partly chance, and can make similar precursors' binding differ by over 2 eV. The precursor's carbon has no sink in the model's main runs, so any that stays shuts the face, and limits the growth by assumption. A lack of deposition by the precursor alone, or a window's upper end, is therefore no sign that it's stable. In the other limit, if its carbon can also become graphite with no barrier, which may be too easy, the precursor alone first goes on depositing at 400 °C in rev-vdW-DF2. Only bare C atoms and chains become graphite, so any other fragments can jam the face, and delay that by over 100 K. Near or below the simulated amounts of O*, DFT's layers rebuild the face or react, so their saturation is unsure, and a real face may go on reacting.", "rev-vdW-DF2": 0.0, "r²SCAN+rVV10": 0.0, "optB88-vdW": 0.0, "RPBE": 0.0}, {"member": "MoH2(EtCp)2", "note": "As the precursor lands, a ligand already lets go of much of its hold on the metal, so its binding includes that, and its first barriers aren't those of the whole molecule. Whether a search finds such a form is partly chance, and can make similar precursors' binding differ by over 2 eV. The precursor's carbon has no sink in the model's main runs, so any that stays shuts the face, and limits the growth by assumption. A lack of deposition by the precursor alone, or a window's upper end, is therefore no sign that it's stable. In the other limit, if its carbon can also become graphite with no barrier, which may be too easy, the precursor alone first goes on depositing at 200 °C in rev-vdW-DF2. Only bare C atoms and chains become graphite, so any other fragments can jam the face, and delay that by over 100 K. At 175 °C in rev-vdW-DF2 the cycles don't settle, but swing, and their mean is given. Such swings need the model's uniform layer, and may not be real. Near or below the simulated amounts of O*, DFT's layers rebuild the face or react, so their saturation is unsure, and a real face may go on reacting.", "rev-vdW-DF2": 0.0, "r²SCAN+rVV10": 0.0, "optB88-vdW": 0.0, "RPBE": 0.0}, {"member": "MoH2Cp2", "note": "With shared crowding, 0 K. The precursor's own deposition leaves 0 K of rev-vdW-DF2's window if its carbon can also become graphite with no barrier. At 400 °C rev-vdW-DF2 favours solid C after MoH2Cp2, by 1.32 eV an atom; and MoO2 after N2O, by 1.63 eV an atom. The model keeps such atoms on top, for another dose to remove, so a real film may be less pure, or that solid. As the precursor lands, a ligand already lets go of much of its hold on the metal, so its binding includes that, and its first barriers aren't those of the whole molecule. Whether a search finds such a form is partly chance, and can make similar precursors' binding differ by over 2 eV. The precursor's carbon has no sink in the model's main runs, so any that stays shuts the face, and limits the growth by assumption. A lack of deposition by the precursor alone, or a window's upper end, is therefore no sign that it's stable. In the other limit, if its carbon can also become graphite with no barrier, which may be too easy, the precursor alone first goes on depositing at 75 °C in rev-vdW-DF2. Only bare C atoms and chains become graphite, so any other fragments can jam the face, and delay that by over 100 K. Near or below the simulated amounts of O*, DFT's layers rebuild the face or react, so their saturation is unsure, and a real face may go on reacting.", "rev-vdW-DF2": 50.0, "r²SCAN+rVV10": 0.0, "optB88-vdW": 25.0, "RPBE": 125.0}, {"member": "MoHCp(CO)3", "note": "With shared crowding, 0 K. The precursor's own deposition leaves 0 K of rev-vdW-DF2's window if its carbon can also become graphite with no barrier. At 400 °C rev-vdW-DF2 favours solid C after MoHCp(CO)3, by 1.32 eV an atom; and MoO2 after N2O, by 1.63 eV an atom. The model keeps such atoms on top, for another dose to remove, so a real film may be less pure, or that solid. The precursor's carbon has no sink in the model's main runs, so any that stays shuts the face, and limits the growth by assumption. A lack of deposition by the precursor alone, or a window's upper end, is therefore no sign that it's stable. In the other limit, if its carbon can also become graphite with no barrier, which may be too easy, the precursor alone first goes on depositing at 250 °C in rev-vdW-DF2. Only bare C atoms and chains become graphite, so any other fragments can jam the face, and delay that by over 100 K. Growth counts as self-limited at 250 to 650 °C in RPBE, though it's unlimited at a lower temperature. Only thresholds tell the two apart, so it may still rise in step with the dose. Near or below the simulated amounts of O*, DFT's layers rebuild the face or react, so their saturation is unsure, and a real face may go on reacting.", "rev-vdW-DF2": 50.0, "r²SCAN+rVV10": 0.0, "optB88-vdW": 25.0, "RPBE": 100.0}, {"member": "MoO2(acac)2", "note": "The precursor's carbon has no sink in the model's main runs, so any that stays shuts the face, and limits the growth by assumption. A lack of deposition by the precursor alone, or a window's upper end, is therefore no sign that it's stable. In the other limit, if its carbon can also become graphite with no barrier, which may be too easy, the precursor alone first goes on depositing at 625 °C in rev-vdW-DF2. Only bare C atoms and chains become graphite, so any other fragments can jam the face, and delay that by over 100 K. Near or below the simulated amounts of O*, DFT's layers rebuild the face or react, so their saturation is unsure, and a real face may go on reacting.", "rev-vdW-DF2": 0.0, "r²SCAN+rVV10": 0.0, "optB88-vdW": 0.0, "RPBE": 0.0}], "agreement": {"margin": 25.0, "all methods but RPBE": {"on_each_member's_sign": {"agree": 0, "disagree": 0, "too_close_to_tell": 19}, "on_each_pair's_order": {"agree": 0, "disagree": 0, "too_close_to_tell": 171}}, "all methods": {"on_each_member's_sign": {"agree": 0, "disagree": 0, "too_close_to_tell": 19}, "on_each_pair's_order": {"agree": 0, "disagree": 4, "too_close_to_tell": 167}}, "r²SCAN+rVV10 against rev-vdW-DF2": {"on_each_member's_sign": {"agree": 0, "disagree": 0, "too_close_to_tell": 19}, "on_each_pair's_order": {"agree": 0, "disagree": 0, "too_close_to_tell": 171}, "mean_difference": -14.5, "mean_absolute_difference_as_percent_of_the_mean_size": null, "mean_absolute_difference_in_changes_between_members_as_percent_of_their_mean_size": null}, "optB88-vdW against rev-vdW-DF2": {"on_each_member's_sign": {"agree": 1, "disagree": 0, "too_close_to_tell": 18}, "on_each_pair's_order": {"agree": 13, "disagree": 0, "too_close_to_tell": 158}, "mean_difference": -5.26, "mean_absolute_difference_as_percent_of_the_mean_size": null, "mean_absolute_difference_in_changes_between_members_as_percent_of_their_mean_size": null}, "RPBE against rev-vdW-DF2": {"on_each_member's_sign": {"agree": 3, "disagree": 0, "too_close_to_tell": 16}, "on_each_pair's_order": {"agree": 37, "disagree": 4, "too_close_to_tell": 130}, "mean_difference": 13.2, "mean_absolute_difference_as_percent_of_the_mean_size": null, "mean_absolute_difference_in_changes_between_members_as_percent_of_their_mean_size": null}}}]}